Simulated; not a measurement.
{"series": "Thermal ALD on Rh(211) with H2O", "what_changes": "the metal's precursor", "about": "These values are gathered from the members' own records, and the series may have further members that aren't given here. A pair of members is compared in the methods that have both. The methods disagree on it if two put it in opposite orders, each by more than any stated margin, and it's otherwise too close to tell if one is within that margin. Signs are counted likewise. A percentage is null where the mean size is within the margin. Agreement between methods doesn't show that they're right.", "quantities": [{"quantity": "the lowest temperature at which the film grows, limited or not, in K", "methods_and_checks": ["Our own mean-field simulations of thermal ALD on one face of the film, every 25 °C from 50 to 650 °C, with rate constants from plane-wave DFT: rev-vdW-DF2's structures and vibrations, and each functional's single points. The model has only the film's own surface and buries free carbon only where a quantity says so, so it can miss the decomposition that ends a real window. It assumes that by-products never return, so that an uphill cycle can run, that a dose of Si or B limits itself, and that just one layer of a compound film can react in a cycle, and mixes freely. It also assumes that H and a co-reactant's own species don't crowd the precursor's, though in DFT's layers they do. Many windows rest on that, so a note gives rev-vdW-DF2's value with shared crowding where it differs. Each cycle has its own list of steps, whose choice can change a carbon-bearing precursor's growth hundreds of times, and decide whether there is any. A full layer can jam, since a step's products need their whole size in it, which can give a false lack of growth. Growth can be very sensitive to those sizes: making one residue 7% smaller cut one cycle's a hundredfold, and giving fragments that differ only in H their own sizes, in place of one, moved some onsets by over 200 K, in several functionals alike. Growth counts as the film's where it's near its composition, the precursor doesn't go on depositing with its residues, and no one foreign solid stays favoured, with over one atom a nm² of its foreign elements on the face, through all the doses (in unlimited growth, the precursor's) of the last cycle, or of most of the last ones where they swing. One usually is after some dose, so a real film may be impure. Growth doesn't count as self-limited where a longer dose of the precursor, or of a co-reactant with Al or Zn, was found to raise the deposit steeply, to several layers. All four functionals put every checked deposition from a halide, a carbonyl or RuO4 too far uphill, by about half of its enthalpy's mean size, so a lack of growth, or etching, may be false even where they agree. This model missed our pass mark against published processes (70% of each outcome right, and temperatures within 50 K, better than guessing their median and 75% in order). So did an earlier version, whose cases guided its changes. It ran at its own doses, on flat faces, and is fitted to no case, but wasn't built blind to any. Growth counted, self-limited or not, at any temperature that the paper tried, unless one foreign solid stayed favoured. The figures are rev-vdW-DF2's. Its new cases are too few for a pass. Of 6 processes that grew the metal, it grew it in 3, but all of those are just old cases with one more dose. In 6 that grew an oxide or a nitride, it grew no metal, but nothing else either. For 7 precursors, its temperatures of decomposition were a mean 219 K from the published ones (42% of the absolute temperature; +162 K with its sign), or 120 K (23%; +40 K) if their carbon can become graphite, against 85 K for guessing their median. Many of the published ones are only upper bounds, and one is disputed. On the old cases, which are no test of the changes, it grew the metal in 19 of the 24 that did (RPBE in 4, and rev-vdW-DF2 in 2 if every adsorbate crowds every other), and wrongly in 3 of the 11 that didn't. It was off by 78 K (16%; +58 K) in 18 lowest reported temperatures of growth, against 47 K for guessing, and by 267 K (50%; +255 K) in 8 of decomposition, or 126 K (24%; +37 K) with graphite, against 86 K. Temperatures outside 50 to 650 °C count as those ends, and without graphite 9 of the 15 precursors didn't decompose below 650 °C. Most of the processes that grew the metal burn the ligands of Ru, Rh or Ir, and none confirms the model's growth from a chloride, or of a silicide or an aluminide. The model also missed our pass mark on published processes for Co, Cu, Ni, Pt, W and four nitrides, with no silicide or aluminide among them. They were listed beforehand, but the model was then changed after runs on closely related cycles, and a few weren't calculated. In rev-vdW-DF2 it grew the metal in 13 of 15 that did (7 if every adsorbate crowds every other, and 4 in RPBE), though two of those were only a Cu precursor's own decomposition. The count stayed at 13 until more of nitrogen's steps were added, which made it 14, but that came after these results had been seen, so the gain is no test. It grew the metal in just 2 of 12 more that had been set aside as poorer tests. It grew a conducting nitride in 2 of 10 that did, and only from 450 °C. Of 28 that gave an oxide, another nitride or nothing, it wrongly grew the conductor in 11 (4 with that crowding), and nothing in 14. With O₂ or O₃ as the only co-reactant, all 12 processes of Co, Cu, Ni and W really gave oxides, but it gave the metal in 7. It was off by a mean 122 K (23% of the absolute temperature; +89 K with its sign) in 11 lowest reported temperatures of growth, most of all on the nitrides, against 79 K for guessing their median. In 11 temperatures of decomposition, many only bounds and none on Cu or Ni, it was off by 264 K (51%; +264 K), or 135 K (26%; +84 K) with graphite, against 66 K. Those figures count as 650 °C the 2 that didn't grow below that, and the 7 that didn't decompose (1 with graphite)."], "members": [{"member": "Rh(C2H4)2(acac)", "note": "None up to 923 K in RPBE. With shared crowding, 698 K. The cycles already deposit from 423 K in rev-vdW-DF2 (solid C), 448 K in r²SCAN+rVV10 (solid C) and 398 K in optB88-vdW (solid C), and only the favouring of that solid keeps this from counting. How much of it would form wasn't calculated. At 300 °C rev-vdW-DF2 favours solid C after Rh(C2H4)2(acac), by 0.88 eV an atom. The model keeps such atoms on top, for another dose to remove, so a real film may be less pure, or that solid. In the model all sites are alike, and each fragment and top has the best place that was found, so on this face every site can act as the step's edge, and the terraces have no paths of their own. The precursor's carbon has no sink in the model's main runs, so any that stays shuts the face, and limits the growth by assumption. A lack of deposition by the precursor alone, or a window's upper end, is therefore no sign that it's stable. In the other limit, if its carbon can also become graphite with no barrier, which may be too easy, the precursor alone first goes on depositing at 150 °C in rev-vdW-DF2. Near or below the simulated amounts of C*, DFT's layers rebuild the face or react, so their saturation is unsure, and a real face may go on reacting.", "rev-vdW-DF2": 473.0, "r²SCAN+rVV10": 473.0, "optB88-vdW": 448.0}, {"member": "Rh(C2H4)2Cp", "note": "With shared crowding, 873 K. At 325 °C rev-vdW-DF2 favours solid C after Rh(C2H4)2Cp, by 0.85 eV an atom. The model keeps such atoms on top, for another dose to remove, so a real film may be less pure, or that solid. In the model all sites are alike, and each fragment and top has the best place that was found, so on this face every site can act as the step's edge, and the terraces have no paths of their own. As the precursor lands, a ligand already lets go of much of its hold on the metal, so its binding includes that, and its first barriers aren't those of the whole molecule. Whether a search finds such a form is partly chance, and can make similar precursors' binding differ by over 2 eV. The precursor's carbon has no sink in the model's main runs, so any that stays shuts the face, and limits the growth by assumption. A lack of deposition by the precursor alone, or a window's upper end, is therefore no sign that it's stable. In the other limit, if its carbon can also become graphite with no barrier, which may be too easy, the precursor alone first goes on depositing at 325 °C in rev-vdW-DF2.", "rev-vdW-DF2": 498.0, "r²SCAN+rVV10": 523.0, "optB88-vdW": 498.0, "RPBE": 523.0}, {"member": "Rh(CH2CHCH2)(CO)2", "note": "With shared crowding, none. The cycles already deposit from 448 K in rev-vdW-DF2 (solid C), 448 K in r²SCAN+rVV10 (solid C) and 423 K in RPBE (solid C), and only the favouring of that solid keeps this from counting. How much of it would form wasn't calculated. At 300 °C rev-vdW-DF2 favours solid C after Rh(CH2CHCH2)(CO)2, by 1.20 eV an atom. The model keeps such atoms on top, for another dose to remove, so a real film may be less pure, or that solid. In the model all sites are alike, and each fragment and top has the best place that was found, so on this face every site can act as the step's edge, and the terraces have no paths of their own. As the precursor lands, a ligand already lets go of much of its hold on the metal, so its binding includes that, and its first barriers aren't those of the whole molecule. Whether a search finds such a form is partly chance, and can make similar precursors' binding differ by over 2 eV. The precursor's carbon has no sink in the model's main runs, so any that stays shuts the face, and limits the growth by assumption. A lack of deposition by the precursor alone, or a window's upper end, is therefore no sign that it's stable. In the other limit, if its carbon can also become graphite with no barrier, which may be too easy, the precursor alone first goes on depositing at 200 °C in rev-vdW-DF2.", "rev-vdW-DF2": 473.0, "r²SCAN+rVV10": 498.0, "optB88-vdW": 498.0, "RPBE": 548.0}, {"member": "Rh(CH2CHCH2)3", "note": "With shared crowding, none. At 325 °C rev-vdW-DF2 favours solid C after Rh(CH2CHCH2)3, by 1.10 eV an atom. The model keeps such atoms on top, for another dose to remove, so a real film may be less pure, or that solid. In the model all sites are alike, and each fragment and top has the best place that was found, so on this face every site can act as the step's edge, and the terraces have no paths of their own. As the precursor lands, a ligand already lets go of much of its hold on the metal, so its binding includes that, and its first barriers aren't those of the whole molecule. Whether a search finds such a form is partly chance, and can make similar precursors' binding differ by over 2 eV. The precursor's carbon has no sink in the model's main runs, so any that stays shuts the face, and limits the growth by assumption. A lack of deposition by the precursor alone, or a window's upper end, is therefore no sign that it's stable. In the other limit, if its carbon can also become graphite with no barrier, which may be too easy, the precursor alone first goes on depositing at 225 °C in rev-vdW-DF2. At 250 °C in RPBE the cycles don't settle, but swing, and their mean is given. Such swings need the model's uniform layer, and may not be real.", "rev-vdW-DF2": 498.0, "r²SCAN+rVV10": 498.0, "optB88-vdW": 523.0, "RPBE": 523.0}, {"member": "Rh(CH2CHCHCH2)Cp", "note": "With shared crowding, none. The cycles already deposit from 523 K in RPBE (solid C), and only the favouring of that solid keeps this from counting. How much of it would form wasn't calculated. At 325 °C rev-vdW-DF2 favours solid C after Rh(CH2CHCHCH2)Cp, by 0.83 eV an atom. The model keeps such atoms on top, for another dose to remove, so a real film may be less pure, or that solid. In the model all sites are alike, and each fragment and top has the best place that was found, so on this face every site can act as the step's edge, and the terraces have no paths of their own. As the precursor lands, a ligand already lets go of much of its hold on the metal, so its binding includes that, and its first barriers aren't those of the whole molecule. Whether a search finds such a form is partly chance, and can make similar precursors' binding differ by over 2 eV. The precursor's carbon has no sink in the model's main runs, so any that stays shuts the face, and limits the growth by assumption. A lack of deposition by the precursor alone, or a window's upper end, is therefore no sign that it's stable. In the other limit, if its carbon can also become graphite with no barrier, which may be too easy, the precursor alone first goes on depositing at 325 °C in rev-vdW-DF2. At 275 °C in RPBE the cycles don't settle, but swing, and their mean is given. Such swings need the model's uniform layer, and may not be real.", "rev-vdW-DF2": 498.0, "r²SCAN+rVV10": 523.0, "optB88-vdW": 498.0, "RPBE": 548.0}, {"member": "Rh(EtCp)(chd)", "note": "Perhaps lower in RPBE. With shared crowding, 898 K. At 325 °C rev-vdW-DF2 favours solid C after Rh(EtCp)(chd), by 0.74 eV an atom. The model keeps such atoms on top, for another dose to remove, so a real film may be less pure, or that solid. At 175 and 450 to 650 °C in RPBE the deposit rises in step with the precursor's dose, though the precursor alone deposits almost nothing. That run has only the shared steps, and may crowd the precursor's own O, N or Si differently, so either result may be false. In the model all sites are alike, and each fragment and top has the best place that was found, so on this face every site can act as the step's edge, and the terraces have no paths of their own. As the precursor lands, a ligand already lets go of much of its hold on the metal, so its binding includes that, and its first barriers aren't those of the whole molecule. Whether a search finds such a form is partly chance, and can make similar precursors' binding differ by over 2 eV. The precursor's carbon has no sink in the model's main runs, so any that stays shuts the face, and limits the growth by assumption. A lack of deposition by the precursor alone, or a window's upper end, is therefore no sign that it's stable. In the other limit, if its carbon can also become graphite with no barrier, which may be too easy, the precursor alone first goes on depositing at 275 °C in rev-vdW-DF2. Growth counts as self-limited at 150 °C in RPBE, though it's unlimited at a lower temperature. Only thresholds tell the two apart, so it may still rise in step with the dose. ", "rev-vdW-DF2": 498.0, "r²SCAN+rVV10": 523.0, "optB88-vdW": 523.0, "RPBE": 323.0}, {"member": "Rh(EtCp)(cod)", "note": "None up to 923 K in RPBE. With shared crowding, 823 K. At 325 °C rev-vdW-DF2 favours solid C after Rh(EtCp)(cod), by 0.68 eV an atom. The model keeps such atoms on top, for another dose to remove, so a real film may be less pure, or that solid. In the model all sites are alike, and each fragment and top has the best place that was found, so on this face every site can act as the step's edge, and the terraces have no paths of their own. As the precursor lands, a ligand already lets go of much of its hold on the metal, so its binding includes that, and its first barriers aren't those of the whole molecule. Whether a search finds such a form is partly chance, and can make similar precursors' binding differ by over 2 eV. The precursor's carbon has no sink in the model's main runs, so any that stays shuts the face, and limits the growth by assumption. A lack of deposition by the precursor alone, or a window's upper end, is therefore no sign that it's stable. In the other limit, if its carbon can also become graphite with no barrier, which may be too easy, the precursor alone first goes on depositing at 275 °C in rev-vdW-DF2.", "rev-vdW-DF2": 498.0, "r²SCAN+rVV10": 523.0, "optB88-vdW": 498.0}, {"member": "Rh(MeCp)(chd)", "note": "With shared crowding, 898 K. The cycles already deposit from 323 K in rev-vdW-DF2 (solid C) and 323 K in optB88-vdW (solid C), and only the favouring of that solid keeps this from counting. How much of it would form wasn't calculated. At 325 °C rev-vdW-DF2 favours solid C after Rh(MeCp)(chd), by 0.87 eV an atom. The model keeps such atoms on top, for another dose to remove, so a real film may be less pure, or that solid. In the model all sites are alike, and each fragment and top has the best place that was found, so on this face every site can act as the step's edge, and the terraces have no paths of their own. As the precursor lands, a ligand already lets go of much of its hold on the metal, so its binding includes that, and its first barriers aren't those of the whole molecule. Whether a search finds such a form is partly chance, and can make similar precursors' binding differ by over 2 eV. The precursor's carbon has no sink in the model's main runs, so any that stays shuts the face, and limits the growth by assumption. A lack of deposition by the precursor alone, or a window's upper end, is therefore no sign that it's stable. Only thresholds tell the two apart, so it may still rise in step with the dose.", "rev-vdW-DF2": 523.0, "r²SCAN+rVV10": 548.0, "optB88-vdW": 598.0, "RPBE": 723.0}, {"member": "Rh(acac)(CO)2", "note": "With shared crowding, 848 K. The cycles already deposit from 373 K in rev-vdW-DF2 (solid C), 398 K in r²SCAN+rVV10 (solid C), 373 K in optB88-vdW (solid C) and 398 K in RPBE (solid C), and only the favouring of that solid keeps this from counting. How much of it would form wasn't calculated. At 275 °C rev-vdW-DF2 favours solid C after Rh(acac)(CO)2, by 1.05 eV an atom. The model keeps such atoms on top, for another dose to remove, so a real film may be less pure, or that solid. In the model all sites are alike, and each fragment and top has the best place that was found, so on this face every site can act as the step's edge, and the terraces have no paths of their own. As the precursor lands, a ligand already lets go of much of its hold on the metal, so its binding includes that, and its first barriers aren't those of the whole molecule. Whether a search finds such a form is partly chance, and can make similar precursors' binding differ by over 2 eV. The precursor's carbon has no sink in the model's main runs, so any that stays shuts the face, and limits the growth by assumption. A lack of deposition by the precursor alone, or a window's upper end, is therefore no sign that it's stable. Such swings need the model's uniform layer, and may not be real. Near or below the simulated amounts of C*, DFT's layers rebuild the face or react, so their saturation is unsure, and a real face may go on reacting.", "rev-vdW-DF2": 398.0, "r²SCAN+rVV10": 423.0, "optB88-vdW": 398.0, "RPBE": 448.0}, {"member": "Rh(acac)(cod)", "note": "With shared crowding, 773 K. At 325 °C rev-vdW-DF2 favours solid C after Rh(acac)(cod), by 0.91 eV an atom. The model keeps such atoms on top, for another dose to remove, so a real film may be less pure, or that solid. In the model all sites are alike, and each fragment and top has the best place that was found, so on this face every site can act as the step's edge, and the terraces have no paths of their own. As the precursor lands, a ligand already lets go of much of its hold on the metal, so its binding includes that, and its first barriers aren't those of the whole molecule. Whether a search finds such a form is partly chance, and can make similar precursors' binding differ by over 2 eV. The precursor's carbon has no sink in the model's main runs, so any that stays shuts the face, and limits the growth by assumption. A lack of deposition by the precursor alone, or a window's upper end, is therefore no sign that it's stable. In the other limit, if its carbon can also become graphite with no barrier, which may be too easy, the precursor alone first goes on depositing at 275 °C in rev-vdW-DF2. At 275 °C in r²SCAN+rVV10 the cycles don't settle, but swing, and their mean is given. Such swings need the model's uniform layer, and may not be real.", "rev-vdW-DF2": 498.0, "r²SCAN+rVV10": 523.0, "optB88-vdW": 498.0, "RPBE": 548.0}, {"member": "Rh(acac)3", "note": "None up to 923 K in RPBE. With shared crowding, 498 K. The cycles already deposit from 373 K in rev-vdW-DF2 (solid C), and only the favouring of that solid keeps this from counting. How much of it would form wasn't calculated. At 275 °C rev-vdW-DF2 favours solid C after Rh(acac)3, by 0.69 eV an atom. The model keeps such atoms on top, for another dose to remove, so a real film may be less pure, or that solid. In the model all sites are alike, and each fragment and top has the best place that was found, so on this face every site can act as the step's edge, and the terraces have no paths of their own. The precursor's carbon has no sink in the model's main runs, so any that stays shuts the face, and limits the growth by assumption. A lack of deposition by the precursor alone, or a window's upper end, is therefore no sign that it's stable. In the other limit, if its carbon can also become graphite with no barrier, which may be too easy, the precursor alone first goes on depositing at 200 °C in rev-vdW-DF2. Near or below the simulated amounts of C*, DFT's layers rebuild the face or react, so their saturation is unsure, and a real face may go on reacting.", "rev-vdW-DF2": 398.0, "r²SCAN+rVV10": 423.0, "optB88-vdW": 398.0}, {"member": "Rh(cod)Cp", "note": "None up to 923 K in RPBE. With shared crowding, 848 K. At 325 °C rev-vdW-DF2 favours solid C after Rh(cod)Cp, by 0.77 eV an atom. The model keeps such atoms on top, for another dose to remove, so a real film may be less pure, or that solid. In the model all sites are alike, and each fragment and top has the best place that was found, so on this face every site can act as the step's edge, and the terraces have no paths of their own. As the precursor lands, a ligand already lets go of much of its hold on the metal, so its binding includes that, and its first barriers aren't those of the whole molecule. Whether a search finds such a form is partly chance, and can make similar precursors' binding differ by over 2 eV. The precursor's carbon has no sink in the model's main runs, so any that stays shuts the face, and limits the growth by assumption. A lack of deposition by the precursor alone, or a window's upper end, is therefore no sign that it's stable. In the other limit, if its carbon can also become graphite with no barrier, which may be too easy, the precursor alone first goes on depositing at 300 °C in rev-vdW-DF2.", "rev-vdW-DF2": 498.0, "r²SCAN+rVV10": 523.0, "optB88-vdW": 498.0}, {"member": "Rh(hfac)(CO)2", "note": "With shared crowding, 498 K. The cycles already deposit from 398 K in RPBE (solid C), and only the favouring of that solid keeps this from counting. How much of it would form wasn't calculated. At 275 °C rev-vdW-DF2 favours solid RhF3 after Rh(hfac)(CO)2, by 0.10 eV an atom. The model keeps such atoms on top, for another dose to remove, so a real film may be less pure, or that solid. In the model all sites are alike, and each fragment and top has the best place that was found, so on this face every site can act as the step's edge, and the terraces have no paths of their own. As the precursor lands, a ligand already lets go of much of its hold on the metal, so its binding includes that, and its first barriers aren't those of the whole molecule. Whether a search finds such a form is partly chance, and can make similar precursors' binding differ by over 2 eV. The precursor's carbon has no sink in the model's main runs, so any that stays shuts the face, and limits the growth by assumption. A lack of deposition by the precursor alone, or a window's upper end, is therefore no sign that it's stable. In the other limit, if its carbon can also become graphite with no barrier, which may be too easy, the precursor alone still stops up to 650 °C in rev-vdW-DF2. Other residues, or fragments that don't reach bare C, can still shut the face, so that is no sign of stability either.", "rev-vdW-DF2": 398.0, "r²SCAN+rVV10": 348.0, "optB88-vdW": 398.0, "RPBE": 448.0}, {"member": "RhCp(CO)2", "note": "With shared crowding, none. The cycles already deposit from 523 K in RPBE (solid C), and only the favouring of that solid keeps this from counting. How much of it would form wasn't calculated. At 325 °C rev-vdW-DF2 favours solid C after RhCp(CO)2, by 0.86 eV an atom. The model keeps such atoms on top, for another dose to remove, so a real film may be less pure, or that solid. In the model all sites are alike, and each fragment and top has the best place that was found, so on this face every site can act as the step's edge, and the terraces have no paths of their own. As the precursor lands, a ligand already lets go of much of its hold on the metal, so its binding includes that, and its first barriers aren't those of the whole molecule. Whether a search finds such a form is partly chance, and can make similar precursors' binding differ by over 2 eV. The precursor's carbon has no sink in the model's main runs, so any that stays shuts the face, and limits the growth by assumption. A lack of deposition by the precursor alone, or a window's upper end, is therefore no sign that it's stable. In the other limit, if its carbon can also become graphite with no barrier, which may be too easy, the precursor alone first goes on depositing at 350 °C in rev-vdW-DF2.", "rev-vdW-DF2": 498.0, "r²SCAN+rVV10": 523.0, "optB88-vdW": 498.0, "RPBE": 573.0}, {"member": "[RhCl(CO)2]2", "note": "With shared crowding, 448 K. In the model all sites are alike, and each fragment and top has the best place that was found, so on this face every site can act as the step's edge, and the terraces have no paths of their own. The precursor's carbon has no sink in the model's main runs, so any that stays shuts the face, and limits the growth by assumption. A lack of deposition by the precursor alone, or a window's upper end, is therefore no sign that it's stable. In the other limit, if its carbon can also become graphite with no barrier, which may be too easy, the precursor alone first goes on depositing at 175 °C in rev-vdW-DF2. RhCl3 (which is assumed to be as volatile as RhI3) leaves as fast as its vapour pressure in the model allows at 475 to 575 °C in rev-vdW-DF2; 550 to 650 °C in r²SCAN+rVV10; 525 to 650 °C in optB88-vdW. That rate is an upper bound, and the pressure can be several powers of ten off, so any etching, onset or end of growth there is unsure. At 150 to 175 °C in rev-vdW-DF2; 175 to 225 °C in r²SCAN+rVV10; 175 to 200 °C in optB88-vdW; 150 to 350 °C in RPBE the face grows under a layer of RhCl3*, whose volatility is assumed and whose size is rough, so that growth may be false.", "rev-vdW-DF2": 423.0, "r²SCAN+rVV10": 448.0, "optB88-vdW": 448.0, "RPBE": 423.0}, {"member": "[RhCl(PF3)2]2", "note": "None up to 923 K in r²SCAN+rVV10. The cycles already deposit from 573 K in rev-vdW-DF2 (solid RhO2), 698 K in r²SCAN+rVV10 (solid Rh2O3) and 573 K in optB88-vdW (solid RhO2), and only the favouring of that solid keeps this from counting. How much of it would form wasn't calculated. In the model all sites are alike, and each fragment and top has the best place that was found, so on this face every site can act as the step's edge, and the terraces have no paths of their own. RhCl3 (which is assumed to be as volatile as RhI3) leaves as fast as its vapour pressure in the model allows at 550 to 625 °C in r²SCAN+rVV10; 525 to 550 °C in optB88-vdW. That rate is an upper bound, and the pressure can be several powers of ten off, so any etching, onset or end of growth there is unsure. At 250 to 325 °C in RPBE the face grows under a layer of RhCl3*, whose volatility is assumed and whose size is rough, so that growth may be false. Near or below the simulated amounts of O*, DFT's layers rebuild the face or react, so their saturation is unsure, and a real face may go on reacting.", "rev-vdW-DF2": 748.0, "optB88-vdW": 748.0, "RPBE": 523.0}], "agreement": {"margin": 25.0, "all methods but RPBE": {"on_each_member's_sign": {"agree": 16, "disagree": 0}, "on_each_pair's_order": {"agree": 60, "disagree": 0, "too_close_to_tell": 60}}, "all methods": {"on_each_member's_sign": {"agree": 16, "disagree": 0}, "on_each_pair's_order": {"disagree": 5, "too_close_to_tell": 65}}, "optB88-vdW against rev-vdW-DF2": {"on_each_member's_sign": {"agree": 16, "disagree": 0}, "on_each_pair's_order": {"agree": 60, "disagree": 0, "too_close_to_tell": 60}, "mean_difference": 9.38, "mean_absolute_difference_as_percent_of_the_mean_size": 2.6, "mean_absolute_difference_in_changes_between_members_as_percent_of_their_mean_size": 27.9}, "r²SCAN+rVV10 against rev-vdW-DF2": {"on_each_member's_sign": {"agree": 15, "disagree": 0}, "on_each_pair's_order": {"agree": 45, "disagree": 0, "too_close_to_tell": 60}, "mean_difference": 16.7, "mean_absolute_difference_as_percent_of_the_mean_size": 5.0, "mean_absolute_difference_in_changes_between_members_as_percent_of_their_mean_size": 33.3}, "RPBE against rev-vdW-DF2": {"on_each_member's_sign": {"agree": 12, "disagree": 0}, "on_each_pair's_order": {"agree": 26, "disagree": 5, "too_close_to_tell": 35}, "mean_difference": 16.7, "mean_absolute_difference_as_percent_of_the_mean_size": 16.8, "mean_absolute_difference_in_changes_between_members_as_percent_of_their_mean_size": 136.0}}}, {"quantity": "the lowest temperature at which the precursor by itself goes on depositing its metal, or a carbide, nitride, oxide or phosphide of it, in K", "methods_and_checks": ["Our own mean-field simulations of thermal ALD on one face of the film, every 25 °C from 50 to 650 °C, with rate constants from plane-wave DFT: rev-vdW-DF2's structures and vibrations, and each functional's single points. The model has only the film's own surface and buries free carbon only where a quantity says so, so it can miss the decomposition that ends a real window. It assumes that by-products never return, so that an uphill cycle can run, that a dose of Si or B limits itself, and that just one layer of a compound film can react in a cycle, and mixes freely. It also assumes that H and a co-reactant's own species don't crowd the precursor's, though in DFT's layers they do. Many windows rest on that, so a note gives rev-vdW-DF2's value with shared crowding where it differs. Each cycle has its own list of steps, whose choice can change a carbon-bearing precursor's growth hundreds of times, and decide whether there is any. A full layer can jam, since a step's products need their whole size in it, which can give a false lack of growth. Growth can be very sensitive to those sizes: making one residue 7% smaller cut one cycle's a hundredfold, and giving fragments that differ only in H their own sizes, in place of one, moved some onsets by over 200 K, in several functionals alike. Growth counts as the film's where it's near its composition, the precursor doesn't go on depositing with its residues, and no one foreign solid stays favoured, with over one atom a nm² of its foreign elements on the face, through all the doses (in unlimited growth, the precursor's) of the last cycle, or of most of the last ones where they swing. One usually is after some dose, so a real film may be impure. Growth doesn't count as self-limited where a longer dose of the precursor, or of a co-reactant with Al or Zn, was found to raise the deposit steeply, to several layers. All four functionals put every checked deposition from a halide, a carbonyl or RuO4 too far uphill, by about half of its enthalpy's mean size, so a lack of growth, or etching, may be false even where they agree. This model missed our pass mark against published processes (70% of each outcome right, and temperatures within 50 K, better than guessing their median and 75% in order). So did an earlier version, whose cases guided its changes. It ran at its own doses, on flat faces, and is fitted to no case, but wasn't built blind to any. Growth counted, self-limited or not, at any temperature that the paper tried, unless one foreign solid stayed favoured. The figures are rev-vdW-DF2's. Its new cases are too few for a pass. Of 6 processes that grew the metal, it grew it in 3, but all of those are just old cases with one more dose. In 6 that grew an oxide or a nitride, it grew no metal, but nothing else either. For 7 precursors, its temperatures of decomposition were a mean 219 K from the published ones (42% of the absolute temperature; +162 K with its sign), or 120 K (23%; +40 K) if their carbon can become graphite, against 85 K for guessing their median. Many of the published ones are only upper bounds, and one is disputed. On the old cases, which are no test of the changes, it grew the metal in 19 of the 24 that did (RPBE in 4, and rev-vdW-DF2 in 2 if every adsorbate crowds every other), and wrongly in 3 of the 11 that didn't. It was off by 78 K (16%; +58 K) in 18 lowest reported temperatures of growth, against 47 K for guessing, and by 267 K (50%; +255 K) in 8 of decomposition, or 126 K (24%; +37 K) with graphite, against 86 K. Temperatures outside 50 to 650 °C count as those ends, and without graphite 9 of the 15 precursors didn't decompose below 650 °C. Most of the processes that grew the metal burn the ligands of Ru, Rh or Ir, and none confirms the model's growth from a chloride, or of a silicide or an aluminide. The model also missed our pass mark on published processes for Co, Cu, Ni, Pt, W and four nitrides, with no silicide or aluminide among them. They were listed beforehand, but the model was then changed after runs on closely related cycles, and a few weren't calculated. In rev-vdW-DF2 it grew the metal in 13 of 15 that did (7 if every adsorbate crowds every other, and 4 in RPBE), though two of those were only a Cu precursor's own decomposition. The count stayed at 13 until more of nitrogen's steps were added, which made it 14, but that came after these results had been seen, so the gain is no test. It grew the metal in just 2 of 12 more that had been set aside as poorer tests. It grew a conducting nitride in 2 of 10 that did, and only from 450 °C. Of 28 that gave an oxide, another nitride or nothing, it wrongly grew the conductor in 11 (4 with that crowding), and nothing in 14. With O₂ or O₃ as the only co-reactant, all 12 processes of Co, Cu, Ni and W really gave oxides, but it gave the metal in 7. It was off by a mean 122 K (23% of the absolute temperature; +89 K with its sign) in 11 lowest reported temperatures of growth, most of all on the nitrides, against 79 K for guessing their median. In 11 temperatures of decomposition, many only bounds and none on Cu or Ni, it was off by 264 K (51%; +264 K), or 135 K (26%; +84 K) with graphite, against 66 K. Those figures count as 650 °C the 2 that didn't grow below that, and the 7 that didn't decompose (1 with graphite)."], "members": [{"member": "Rh(C2H4)2(acac)", "note": "No temperature can be given in rev-vdW-DF2, r²SCAN+rVV10, optB88-vdW and RPBE. In the model all sites are alike, and each fragment and top has the best place that was found, so on this face every site can act as the step's edge, and the terraces have no paths of their own. The precursor's carbon has no sink in the model's main runs, so any that stays shuts the face, and limits the growth by assumption. A lack of deposition by the precursor alone, or a window's upper end, is therefore no sign that it's stable. In the other limit, if its carbon can also become graphite with no barrier, which may be too easy, the precursor alone first goes on depositing at 150 °C in rev-vdW-DF2. Near or below the simulated amounts of C*, DFT's layers rebuild the face or react, so their saturation is unsure, and a real face may go on reacting."}, {"member": "Rh(C2H4)2Cp", "note": "No temperature can be given in rev-vdW-DF2, r²SCAN+rVV10, optB88-vdW and RPBE. In the model all sites are alike, and each fragment and top has the best place that was found, so on this face every site can act as the step's edge, and the terraces have no paths of their own. As the precursor lands, a ligand already lets go of much of its hold on the metal, so its binding includes that, and its first barriers aren't those of the whole molecule. Whether a search finds such a form is partly chance, and can make similar precursors' binding differ by over 2 eV. The precursor's carbon has no sink in the model's main runs, so any that stays shuts the face, and limits the growth by assumption. A lack of deposition by the precursor alone, or a window's upper end, is therefore no sign that it's stable. In the other limit, if its carbon can also become graphite with no barrier, which may be too easy, the precursor alone first goes on depositing at 325 °C in rev-vdW-DF2."}, {"member": "Rh(CH2CHCH2)(CO)2", "note": "With shared crowding, 523 K. In the model all sites are alike, and each fragment and top has the best place that was found, so on this face every site can act as the step's edge, and the terraces have no paths of their own. As the precursor lands, a ligand already lets go of much of its hold on the metal, so its binding includes that, and its first barriers aren't those of the whole molecule. Whether a search finds such a form is partly chance, and can make similar precursors' binding differ by over 2 eV. The precursor's carbon has no sink in the model's main runs, so any that stays shuts the face, and limits the growth by assumption. A lack of deposition by the precursor alone, or a window's upper end, is therefore no sign that it's stable. In the other limit, if its carbon can also become graphite with no barrier, which may be too easy, the precursor alone first goes on depositing at 200 °C in rev-vdW-DF2.", "rev-vdW-DF2": 723.0, "r²SCAN+rVV10": 748.0, "optB88-vdW": 548.0, "RPBE": 723.0}, {"member": "Rh(CH2CHCH2)3", "note": "No temperature can be given in rev-vdW-DF2, r²SCAN+rVV10, optB88-vdW and RPBE. With shared crowding, 873 K. In the model all sites are alike, and each fragment and top has the best place that was found, so on this face every site can act as the step's edge, and the terraces have no paths of their own. As the precursor lands, a ligand already lets go of much of its hold on the metal, so its binding includes that, and its first barriers aren't those of the whole molecule. Whether a search finds such a form is partly chance, and can make similar precursors' binding differ by over 2 eV. The precursor's carbon has no sink in the model's main runs, so any that stays shuts the face, and limits the growth by assumption. A lack of deposition by the precursor alone, or a window's upper end, is therefore no sign that it's stable. In the other limit, if its carbon can also become graphite with no barrier, which may be too easy, the precursor alone first goes on depositing at 225 °C in rev-vdW-DF2."}, {"member": "Rh(CH2CHCHCH2)Cp", "note": "No temperature can be given in rev-vdW-DF2, r²SCAN+rVV10, optB88-vdW and RPBE. In the model all sites are alike, and each fragment and top has the best place that was found, so on this face every site can act as the step's edge, and the terraces have no paths of their own. As the precursor lands, a ligand already lets go of much of its hold on the metal, so its binding includes that, and its first barriers aren't those of the whole molecule. Whether a search finds such a form is partly chance, and can make similar precursors' binding differ by over 2 eV. The precursor's carbon has no sink in the model's main runs, so any that stays shuts the face, and limits the growth by assumption. A lack of deposition by the precursor alone, or a window's upper end, is therefore no sign that it's stable. In the other limit, if its carbon can also become graphite with no barrier, which may be too easy, the precursor alone first goes on depositing at 325 °C in rev-vdW-DF2."}, {"member": "Rh(EtCp)(chd)", "note": "No temperature can be given in rev-vdW-DF2, r²SCAN+rVV10 and optB88-vdW. Perhaps lower in RPBE. At 175 and 450 to 650 °C in RPBE the deposit rises in step with the precursor's dose, though the precursor alone deposits almost nothing. That run has only the shared steps, and may crowd the precursor's own O, N or Si differently, so either result may be false. In the model all sites are alike, and each fragment and top has the best place that was found, so on this face every site can act as the step's edge, and the terraces have no paths of their own. As the precursor lands, a ligand already lets go of much of its hold on the metal, so its binding includes that, and its first barriers aren't those of the whole molecule. Whether a search finds such a form is partly chance, and can make similar precursors' binding differ by over 2 eV. The precursor's carbon has no sink in the model's main runs, so any that stays shuts the face, and limits the growth by assumption. A lack of deposition by the precursor alone, or a window's upper end, is therefore no sign that it's stable. In the other limit, if its carbon can also become graphite with no barrier, which may be too easy, the precursor alone first goes on depositing at 275 °C in rev-vdW-DF2.", "RPBE": 323.0}, {"member": "Rh(EtCp)(cod)", "note": "No temperature can be given in rev-vdW-DF2, r²SCAN+rVV10, optB88-vdW and RPBE. In the model all sites are alike, and each fragment and top has the best place that was found, so on this face every site can act as the step's edge, and the terraces have no paths of their own. As the precursor lands, a ligand already lets go of much of its hold on the metal, so its binding includes that, and its first barriers aren't those of the whole molecule. Whether a search finds such a form is partly chance, and can make similar precursors' binding differ by over 2 eV. The precursor's carbon has no sink in the model's main runs, so any that stays shuts the face, and limits the growth by assumption. A lack of deposition by the precursor alone, or a window's upper end, is therefore no sign that it's stable. In the other limit, if its carbon can also become graphite with no barrier, which may be too easy, the precursor alone first goes on depositing at 275 °C in rev-vdW-DF2."}, {"member": "Rh(MeCp)(chd)", "note": "No temperature can be given in r²SCAN+rVV10 and RPBE. Perhaps lower in optB88-vdW. With shared crowding, 323 K. In the model all sites are alike, and each fragment and top has the best place that was found, so on this face every site can act as the step's edge, and the terraces have no paths of their own. As the precursor lands, a ligand already lets go of much of its hold on the metal, so its binding includes that, and its first barriers aren't those of the whole molecule. Whether a search finds such a form is partly chance, and can make similar precursors' binding differ by over 2 eV. The precursor's carbon has no sink in the model's main runs, so any that stays shuts the face, and limits the growth by assumption. A lack of deposition by the precursor alone, or a window's upper end, is therefore no sign that it's stable.", "rev-vdW-DF2": 448.0, "optB88-vdW": 323.0}, {"member": "Rh(acac)(CO)2", "note": "No temperature can be given in rev-vdW-DF2, r²SCAN+rVV10, optB88-vdW and RPBE. In the model all sites are alike, and each fragment and top has the best place that was found, so on this face every site can act as the step's edge, and the terraces have no paths of their own. As the precursor lands, a ligand already lets go of much of its hold on the metal, so its binding includes that, and its first barriers aren't those of the whole molecule. Whether a search finds such a form is partly chance, and can make similar precursors' binding differ by over 2 eV. The precursor's carbon has no sink in the model's main runs, so any that stays shuts the face, and limits the growth by assumption. A lack of deposition by the precursor alone, or a window's upper end, is therefore no sign that it's stable. Near or below the simulated amounts of C*, DFT's layers rebuild the face or react, so their saturation is unsure, and a real face may go on reacting."}, {"member": "Rh(acac)(cod)", "note": "No temperature can be given in rev-vdW-DF2, r²SCAN+rVV10, optB88-vdW and RPBE. In the model all sites are alike, and each fragment and top has the best place that was found, so on this face every site can act as the step's edge, and the terraces have no paths of their own. As the precursor lands, a ligand already lets go of much of its hold on the metal, so its binding includes that, and its first barriers aren't those of the whole molecule. Whether a search finds such a form is partly chance, and can make similar precursors' binding differ by over 2 eV. The precursor's carbon has no sink in the model's main runs, so any that stays shuts the face, and limits the growth by assumption. A lack of deposition by the precursor alone, or a window's upper end, is therefore no sign that it's stable. In the other limit, if its carbon can also become graphite with no barrier, which may be too easy, the precursor alone first goes on depositing at 275 °C in rev-vdW-DF2."}, {"member": "Rh(acac)3", "note": "No temperature can be given in rev-vdW-DF2, r²SCAN+rVV10, optB88-vdW and RPBE. In the model all sites are alike, and each fragment and top has the best place that was found, so on this face every site can act as the step's edge, and the terraces have no paths of their own. The precursor's carbon has no sink in the model's main runs, so any that stays shuts the face, and limits the growth by assumption. A lack of deposition by the precursor alone, or a window's upper end, is therefore no sign that it's stable. In the other limit, if its carbon can also become graphite with no barrier, which may be too easy, the precursor alone first goes on depositing at 200 °C in rev-vdW-DF2. Near or below the simulated amounts of C*, DFT's layers rebuild the face or react, so their saturation is unsure, and a real face may go on reacting."}, {"member": "Rh(cod)Cp", "note": "No temperature can be given in rev-vdW-DF2, r²SCAN+rVV10, optB88-vdW and RPBE. In the model all sites are alike, and each fragment and top has the best place that was found, so on this face every site can act as the step's edge, and the terraces have no paths of their own. As the precursor lands, a ligand already lets go of much of its hold on the metal, so its binding includes that, and its first barriers aren't those of the whole molecule. Whether a search finds such a form is partly chance, and can make similar precursors' binding differ by over 2 eV. The precursor's carbon has no sink in the model's main runs, so any that stays shuts the face, and limits the growth by assumption. A lack of deposition by the precursor alone, or a window's upper end, is therefore no sign that it's stable. In the other limit, if its carbon can also become graphite with no barrier, which may be too easy, the precursor alone first goes on depositing at 300 °C in rev-vdW-DF2."}, {"member": "Rh(hfac)(CO)2", "note": "No temperature can be given in rev-vdW-DF2, r²SCAN+rVV10, optB88-vdW and RPBE. In the model all sites are alike, and each fragment and top has the best place that was found, so on this face every site can act as the step's edge, and the terraces have no paths of their own. As the precursor lands, a ligand already lets go of much of its hold on the metal, so its binding includes that, and its first barriers aren't those of the whole molecule. Whether a search finds such a form is partly chance, and can make similar precursors' binding differ by over 2 eV. The precursor's carbon has no sink in the model's main runs, so any that stays shuts the face, and limits the growth by assumption. A lack of deposition by the precursor alone, or a window's upper end, is therefore no sign that it's stable. In the other limit, if its carbon can also become graphite with no barrier, which may be too easy, the precursor alone still stops up to 650 °C in rev-vdW-DF2. Other residues, or fragments that don't reach bare C, can still shut the face, so that is no sign of stability either."}, {"member": "RhCp(CO)2", "note": "No temperature can be given in rev-vdW-DF2, r²SCAN+rVV10, optB88-vdW and RPBE. With shared crowding, 698 K. In the model all sites are alike, and each fragment and top has the best place that was found, so on this face every site can act as the step's edge, and the terraces have no paths of their own. As the precursor lands, a ligand already lets go of much of its hold on the metal, so its binding includes that, and its first barriers aren't those of the whole molecule. Whether a search finds such a form is partly chance, and can make similar precursors' binding differ by over 2 eV. The precursor's carbon has no sink in the model's main runs, so any that stays shuts the face, and limits the growth by assumption. A lack of deposition by the precursor alone, or a window's upper end, is therefore no sign that it's stable. In the other limit, if its carbon can also become graphite with no barrier, which may be too easy, the precursor alone first goes on depositing at 350 °C in rev-vdW-DF2."}, {"member": "[RhCl(CO)2]2", "note": "In the model all sites are alike, and each fragment and top has the best place that was found, so on this face every site can act as the step's edge, and the terraces have no paths of their own. The precursor's carbon has no sink in the model's main runs, so any that stays shuts the face, and limits the growth by assumption. A lack of deposition by the precursor alone, or a window's upper end, is therefore no sign that it's stable. In the other limit, if its carbon can also become graphite with no barrier, which may be too easy, the precursor alone first goes on depositing at 175 °C in rev-vdW-DF2. RhCl3 (which is assumed to be as volatile as RhI3) leaves as fast as its vapour pressure in the model allows at 475 to 575 °C in rev-vdW-DF2; 550 to 650 °C in r²SCAN+rVV10; 525 to 650 °C in optB88-vdW. That rate is an upper bound, and the pressure can be several powers of ten off, so any etching, onset or end of growth there is unsure.", "rev-vdW-DF2": 448.0, "r²SCAN+rVV10": 498.0, "optB88-vdW": 473.0, "RPBE": 423.0}, {"member": "[RhCl(PF3)2]2", "note": "In the model all sites are alike, and each fragment and top has the best place that was found, so on this face every site can act as the step's edge, and the terraces have no paths of their own. RhCl3 (which is assumed to be as volatile as RhI3) leaves as fast as its vapour pressure in the model allows at 550 to 625 °C in r²SCAN+rVV10; 525 to 550 °C in optB88-vdW. That rate is an upper bound, and the pressure can be several powers of ten off, so any etching, onset or end of growth there is unsure.", "rev-vdW-DF2": 573.0, "r²SCAN+rVV10": 648.0, "optB88-vdW": 573.0, "RPBE": 523.0}], "agreement": {"margin": 25.0, "all methods but RPBE": {"on_each_member's_sign": {"agree": 4, "disagree": 0}, "on_each_pair's_order": {"agree": 4, "disagree": 0, "too_close_to_tell": 2}}, "all methods": {"on_each_member's_sign": {"agree": 4, "disagree": 0}, "on_each_pair's_order": {"agree": 4, "disagree": 0, "too_close_to_tell": 2}}, "optB88-vdW against rev-vdW-DF2": {"on_each_member's_sign": {"agree": 4, "disagree": 0}, "on_each_pair's_order": {"agree": 4, "disagree": 0, "too_close_to_tell": 2}, "mean_difference": -68.8, "mean_absolute_difference_as_percent_of_the_mean_size": 14.8, "mean_absolute_difference_in_changes_between_members_as_percent_of_their_mean_size": 76.3}, "r²SCAN+rVV10 against rev-vdW-DF2": {"on_each_member's_sign": {"agree": 3, "disagree": 0}, "on_each_pair's_order": {"agree": 3, "disagree": 0}, "mean_absolute_difference_as_percent_of_the_mean_size": 8.6, "mean_absolute_difference_in_changes_between_members_as_percent_of_their_mean_size": 18.2}, "RPBE against rev-vdW-DF2": {"on_each_member's_sign": {"agree": 3, "disagree": 0}, "on_each_pair's_order": {"agree": 3, "disagree": 0}, "mean_difference": -25.0, "mean_absolute_difference_as_percent_of_the_mean_size": 4.3, "mean_absolute_difference_in_changes_between_members_as_percent_of_their_mean_size": 18.2}}}, {"quantity": "the lowest temperature at which one dose of the precursor by itself leaves a C atom a nm² in broken ligands, in K", "methods_and_checks": ["Our own mean-field simulations of thermal ALD on one face of the film, every 25 °C from 50 to 650 °C, with rate constants from plane-wave DFT: rev-vdW-DF2's structures and vibrations, and each functional's single points. The model has only the film's own surface and buries free carbon only where a quantity says so, so it can miss the decomposition that ends a real window. It assumes that by-products never return, so that an uphill cycle can run, that a dose of Si or B limits itself, and that just one layer of a compound film can react in a cycle, and mixes freely. It also assumes that H and a co-reactant's own species don't crowd the precursor's, though in DFT's layers they do. Many windows rest on that, so a note gives rev-vdW-DF2's value with shared crowding where it differs. Each cycle has its own list of steps, whose choice can change a carbon-bearing precursor's growth hundreds of times, and decide whether there is any. A full layer can jam, since a step's products need their whole size in it, which can give a false lack of growth. Growth can be very sensitive to those sizes: making one residue 7% smaller cut one cycle's a hundredfold, and giving fragments that differ only in H their own sizes, in place of one, moved some onsets by over 200 K, in several functionals alike. Growth counts as the film's where it's near its composition, the precursor doesn't go on depositing with its residues, and no one foreign solid stays favoured, with over one atom a nm² of its foreign elements on the face, through all the doses (in unlimited growth, the precursor's) of the last cycle, or of most of the last ones where they swing. One usually is after some dose, so a real film may be impure. Growth doesn't count as self-limited where a longer dose of the precursor, or of a co-reactant with Al or Zn, was found to raise the deposit steeply, to several layers. All four functionals put every checked deposition from a halide, a carbonyl or RuO4 too far uphill, by about half of its enthalpy's mean size, so a lack of growth, or etching, may be false even where they agree. This model missed our pass mark against published processes (70% of each outcome right, and temperatures within 50 K, better than guessing their median and 75% in order). So did an earlier version, whose cases guided its changes. It ran at its own doses, on flat faces, and is fitted to no case, but wasn't built blind to any. Growth counted, self-limited or not, at any temperature that the paper tried, unless one foreign solid stayed favoured. The figures are rev-vdW-DF2's. Its new cases are too few for a pass. Of 6 processes that grew the metal, it grew it in 3, but all of those are just old cases with one more dose. In 6 that grew an oxide or a nitride, it grew no metal, but nothing else either. For 7 precursors, its temperatures of decomposition were a mean 219 K from the published ones (42% of the absolute temperature; +162 K with its sign), or 120 K (23%; +40 K) if their carbon can become graphite, against 85 K for guessing their median. Many of the published ones are only upper bounds, and one is disputed. On the old cases, which are no test of the changes, it grew the metal in 19 of the 24 that did (RPBE in 4, and rev-vdW-DF2 in 2 if every adsorbate crowds every other), and wrongly in 3 of the 11 that didn't. It was off by 78 K (16%; +58 K) in 18 lowest reported temperatures of growth, against 47 K for guessing, and by 267 K (50%; +255 K) in 8 of decomposition, or 126 K (24%; +37 K) with graphite, against 86 K. Temperatures outside 50 to 650 °C count as those ends, and without graphite 9 of the 15 precursors didn't decompose below 650 °C. Most of the processes that grew the metal burn the ligands of Ru, Rh or Ir, and none confirms the model's growth from a chloride, or of a silicide or an aluminide. The model also missed our pass mark on published processes for Co, Cu, Ni, Pt, W and four nitrides, with no silicide or aluminide among them. They were listed beforehand, but the model was then changed after runs on closely related cycles, and a few weren't calculated. In rev-vdW-DF2 it grew the metal in 13 of 15 that did (7 if every adsorbate crowds every other, and 4 in RPBE), though two of those were only a Cu precursor's own decomposition. The count stayed at 13 until more of nitrogen's steps were added, which made it 14, but that came after these results had been seen, so the gain is no test. It grew the metal in just 2 of 12 more that had been set aside as poorer tests. It grew a conducting nitride in 2 of 10 that did, and only from 450 °C. Of 28 that gave an oxide, another nitride or nothing, it wrongly grew the conductor in 11 (4 with that crowding), and nothing in 14. With O₂ or O₃ as the only co-reactant, all 12 processes of Co, Cu, Ni and W really gave oxides, but it gave the metal in 7. It was off by a mean 122 K (23% of the absolute temperature; +89 K with its sign) in 11 lowest reported temperatures of growth, most of all on the nitrides, against 79 K for guessing their median. In 11 temperatures of decomposition, many only bounds and none on Cu or Ni, it was off by 264 K (51%; +264 K), or 135 K (26%; +84 K) with graphite, against 66 K. Those figures count as 650 °C the 2 that didn't grow below that, and the 7 that didn't decompose (1 with graphite)."], "members": [{"member": "Rh(C2H4)2(acac)", "note": "None up to 923 K in RPBE. Perhaps lower in rev-vdW-DF2, r²SCAN+rVV10 and optB88-vdW. In the model all sites are alike, and each fragment and top has the best place that was found, so on this face every site can act as the step's edge, and the terraces have no paths of their own. The precursor's carbon has no sink in the model's main runs, so any that stays shuts the face, and limits the growth by assumption. A lack of deposition by the precursor alone, or a window's upper end, is therefore no sign that it's stable. In the other limit, if its carbon can also become graphite with no barrier, which may be too easy, the precursor alone first goes on depositing at 150 °C in rev-vdW-DF2. Near or below the simulated amounts of C*, DFT's layers rebuild the face or react, so their saturation is unsure, and a real face may go on reacting.", "rev-vdW-DF2": 323.0, "r²SCAN+rVV10": 323.0, "optB88-vdW": 323.0}, {"member": "Rh(C2H4)2Cp", "note": "Perhaps lower in rev-vdW-DF2, r²SCAN+rVV10, optB88-vdW and RPBE. In the model all sites are alike, and each fragment and top has the best place that was found, so on this face every site can act as the step's edge, and the terraces have no paths of their own. As the precursor lands, a ligand already lets go of much of its hold on the metal, so its binding includes that, and its first barriers aren't those of the whole molecule. Whether a search finds such a form is partly chance, and can make similar precursors' binding differ by over 2 eV. The precursor's carbon has no sink in the model's main runs, so any that stays shuts the face, and limits the growth by assumption. A lack of deposition by the precursor alone, or a window's upper end, is therefore no sign that it's stable. In the other limit, if its carbon can also become graphite with no barrier, which may be too easy, the precursor alone first goes on depositing at 325 °C in rev-vdW-DF2.", "rev-vdW-DF2": 323.0, "r²SCAN+rVV10": 323.0, "optB88-vdW": 323.0, "RPBE": 323.0}, {"member": "Rh(CH2CHCH2)(CO)2", "note": "Perhaps lower in rev-vdW-DF2, r²SCAN+rVV10, optB88-vdW and RPBE. In the model all sites are alike, and each fragment and top has the best place that was found, so on this face every site can act as the step's edge, and the terraces have no paths of their own. As the precursor lands, a ligand already lets go of much of its hold on the metal, so its binding includes that, and its first barriers aren't those of the whole molecule. Whether a search finds such a form is partly chance, and can make similar precursors' binding differ by over 2 eV. The precursor's carbon has no sink in the model's main runs, so any that stays shuts the face, and limits the growth by assumption. A lack of deposition by the precursor alone, or a window's upper end, is therefore no sign that it's stable. In the other limit, if its carbon can also become graphite with no barrier, which may be too easy, the precursor alone first goes on depositing at 200 °C in rev-vdW-DF2.", "rev-vdW-DF2": 323.0, "r²SCAN+rVV10": 323.0, "optB88-vdW": 323.0, "RPBE": 323.0}, {"member": "Rh(CH2CHCH2)3", "note": "Perhaps lower in rev-vdW-DF2, r²SCAN+rVV10, optB88-vdW and RPBE. In the model all sites are alike, and each fragment and top has the best place that was found, so on this face every site can act as the step's edge, and the terraces have no paths of their own. As the precursor lands, a ligand already lets go of much of its hold on the metal, so its binding includes that, and its first barriers aren't those of the whole molecule. Whether a search finds such a form is partly chance, and can make similar precursors' binding differ by over 2 eV. The precursor's carbon has no sink in the model's main runs, so any that stays shuts the face, and limits the growth by assumption. A lack of deposition by the precursor alone, or a window's upper end, is therefore no sign that it's stable. In the other limit, if its carbon can also become graphite with no barrier, which may be too easy, the precursor alone first goes on depositing at 225 °C in rev-vdW-DF2.", "rev-vdW-DF2": 323.0, "r²SCAN+rVV10": 323.0, "optB88-vdW": 323.0, "RPBE": 323.0}, {"member": "Rh(CH2CHCHCH2)Cp", "note": "Perhaps lower in rev-vdW-DF2, r²SCAN+rVV10 and optB88-vdW. In the model all sites are alike, and each fragment and top has the best place that was found, so on this face every site can act as the step's edge, and the terraces have no paths of their own. As the precursor lands, a ligand already lets go of much of its hold on the metal, so its binding includes that, and its first barriers aren't those of the whole molecule. Whether a search finds such a form is partly chance, and can make similar precursors' binding differ by over 2 eV. The precursor's carbon has no sink in the model's main runs, so any that stays shuts the face, and limits the growth by assumption. A lack of deposition by the precursor alone, or a window's upper end, is therefore no sign that it's stable. In the other limit, if its carbon can also become graphite with no barrier, which may be too easy, the precursor alone first goes on depositing at 325 °C in rev-vdW-DF2.", "rev-vdW-DF2": 323.0, "r²SCAN+rVV10": 323.0, "optB88-vdW": 323.0, "RPBE": 348.0}, {"member": "Rh(EtCp)(chd)", "note": "Perhaps lower in rev-vdW-DF2, r²SCAN+rVV10, optB88-vdW and RPBE. At 175 and 450 to 650 °C in RPBE the deposit rises in step with the precursor's dose, though the precursor alone deposits almost nothing. That run has only the shared steps, and may crowd the precursor's own O, N or Si differently, so either result may be false. In the model all sites are alike, and each fragment and top has the best place that was found, so on this face every site can act as the step's edge, and the terraces have no paths of their own. As the precursor lands, a ligand already lets go of much of its hold on the metal, so its binding includes that, and its first barriers aren't those of the whole molecule. Whether a search finds such a form is partly chance, and can make similar precursors' binding differ by over 2 eV. The precursor's carbon has no sink in the model's main runs, so any that stays shuts the face, and limits the growth by assumption. A lack of deposition by the precursor alone, or a window's upper end, is therefore no sign that it's stable. In the other limit, if its carbon can also become graphite with no barrier, which may be too easy, the precursor alone first goes on depositing at 275 °C in rev-vdW-DF2.", "rev-vdW-DF2": 323.0, "r²SCAN+rVV10": 323.0, "optB88-vdW": 323.0, "RPBE": 323.0}, {"member": "Rh(EtCp)(cod)", "note": "None up to 923 K in RPBE. Perhaps lower in rev-vdW-DF2, r²SCAN+rVV10 and optB88-vdW. In the model all sites are alike, and each fragment and top has the best place that was found, so on this face every site can act as the step's edge, and the terraces have no paths of their own. As the precursor lands, a ligand already lets go of much of its hold on the metal, so its binding includes that, and its first barriers aren't those of the whole molecule. Whether a search finds such a form is partly chance, and can make similar precursors' binding differ by over 2 eV. The precursor's carbon has no sink in the model's main runs, so any that stays shuts the face, and limits the growth by assumption. A lack of deposition by the precursor alone, or a window's upper end, is therefore no sign that it's stable. In the other limit, if its carbon can also become graphite with no barrier, which may be too easy, the precursor alone first goes on depositing at 275 °C in rev-vdW-DF2.", "rev-vdW-DF2": 323.0, "r²SCAN+rVV10": 323.0, "optB88-vdW": 323.0}, {"member": "Rh(MeCp)(chd)", "note": "Perhaps lower in rev-vdW-DF2, r²SCAN+rVV10, optB88-vdW and RPBE. In the model all sites are alike, and each fragment and top has the best place that was found, so on this face every site can act as the step's edge, and the terraces have no paths of their own. As the precursor lands, a ligand already lets go of much of its hold on the metal, so its binding includes that, and its first barriers aren't those of the whole molecule. Whether a search finds such a form is partly chance, and can make similar precursors' binding differ by over 2 eV. The precursor's carbon has no sink in the model's main runs, so any that stays shuts the face, and limits the growth by assumption. A lack of deposition by the precursor alone, or a window's upper end, is therefore no sign that it's stable.", "rev-vdW-DF2": 323.0, "r²SCAN+rVV10": 323.0, "optB88-vdW": 323.0, "RPBE": 323.0}, {"member": "Rh(acac)(CO)2", "note": "Perhaps lower in rev-vdW-DF2, r²SCAN+rVV10, optB88-vdW and RPBE. In the model all sites are alike, and each fragment and top has the best place that was found, so on this face every site can act as the step's edge, and the terraces have no paths of their own. As the precursor lands, a ligand already lets go of much of its hold on the metal, so its binding includes that, and its first barriers aren't those of the whole molecule. Whether a search finds such a form is partly chance, and can make similar precursors' binding differ by over 2 eV. The precursor's carbon has no sink in the model's main runs, so any that stays shuts the face, and limits the growth by assumption. A lack of deposition by the precursor alone, or a window's upper end, is therefore no sign that it's stable. Near or below the simulated amounts of C*, DFT's layers rebuild the face or react, so their saturation is unsure, and a real face may go on reacting.", "rev-vdW-DF2": 323.0, "r²SCAN+rVV10": 323.0, "optB88-vdW": 323.0, "RPBE": 323.0}, {"member": "Rh(acac)(cod)", "note": "Perhaps lower in rev-vdW-DF2, r²SCAN+rVV10, optB88-vdW and RPBE. In the model all sites are alike, and each fragment and top has the best place that was found, so on this face every site can act as the step's edge, and the terraces have no paths of their own. As the precursor lands, a ligand already lets go of much of its hold on the metal, so its binding includes that, and its first barriers aren't those of the whole molecule. Whether a search finds such a form is partly chance, and can make similar precursors' binding differ by over 2 eV. The precursor's carbon has no sink in the model's main runs, so any that stays shuts the face, and limits the growth by assumption. A lack of deposition by the precursor alone, or a window's upper end, is therefore no sign that it's stable. In the other limit, if its carbon can also become graphite with no barrier, which may be too easy, the precursor alone first goes on depositing at 275 °C in rev-vdW-DF2.", "rev-vdW-DF2": 323.0, "r²SCAN+rVV10": 323.0, "optB88-vdW": 323.0, "RPBE": 323.0}, {"member": "Rh(acac)3", "note": "None up to 923 K in RPBE. Perhaps lower in rev-vdW-DF2, r²SCAN+rVV10 and optB88-vdW. In the model all sites are alike, and each fragment and top has the best place that was found, so on this face every site can act as the step's edge, and the terraces have no paths of their own. The precursor's carbon has no sink in the model's main runs, so any that stays shuts the face, and limits the growth by assumption. A lack of deposition by the precursor alone, or a window's upper end, is therefore no sign that it's stable. In the other limit, if its carbon can also become graphite with no barrier, which may be too easy, the precursor alone first goes on depositing at 200 °C in rev-vdW-DF2. Near or below the simulated amounts of C*, DFT's layers rebuild the face or react, so their saturation is unsure, and a real face may go on reacting.", "rev-vdW-DF2": 323.0, "r²SCAN+rVV10": 323.0, "optB88-vdW": 323.0}, {"member": "Rh(cod)Cp", "note": "None up to 923 K in RPBE. Perhaps lower in rev-vdW-DF2, r²SCAN+rVV10 and optB88-vdW. In the model all sites are alike, and each fragment and top has the best place that was found, so on this face every site can act as the step's edge, and the terraces have no paths of their own. As the precursor lands, a ligand already lets go of much of its hold on the metal, so its binding includes that, and its first barriers aren't those of the whole molecule. Whether a search finds such a form is partly chance, and can make similar precursors' binding differ by over 2 eV. The precursor's carbon has no sink in the model's main runs, so any that stays shuts the face, and limits the growth by assumption. A lack of deposition by the precursor alone, or a window's upper end, is therefore no sign that it's stable. In the other limit, if its carbon can also become graphite with no barrier, which may be too easy, the precursor alone first goes on depositing at 300 °C in rev-vdW-DF2.", "rev-vdW-DF2": 323.0, "r²SCAN+rVV10": 323.0, "optB88-vdW": 323.0}, {"member": "Rh(hfac)(CO)2", "note": "Perhaps lower in rev-vdW-DF2, r²SCAN+rVV10, optB88-vdW and RPBE. In the model all sites are alike, and each fragment and top has the best place that was found, so on this face every site can act as the step's edge, and the terraces have no paths of their own. As the precursor lands, a ligand already lets go of much of its hold on the metal, so its binding includes that, and its first barriers aren't those of the whole molecule. Whether a search finds such a form is partly chance, and can make similar precursors' binding differ by over 2 eV. The precursor's carbon has no sink in the model's main runs, so any that stays shuts the face, and limits the growth by assumption. A lack of deposition by the precursor alone, or a window's upper end, is therefore no sign that it's stable. In the other limit, if its carbon can also become graphite with no barrier, which may be too easy, the precursor alone still stops up to 650 °C in rev-vdW-DF2. Other residues, or fragments that don't reach bare C, can still shut the face, so that is no sign of stability either.", "rev-vdW-DF2": 323.0, "r²SCAN+rVV10": 323.0, "optB88-vdW": 323.0, "RPBE": 323.0}, {"member": "RhCp(CO)2", "note": "Perhaps lower in rev-vdW-DF2, r²SCAN+rVV10 and optB88-vdW. In the model all sites are alike, and each fragment and top has the best place that was found, so on this face every site can act as the step's edge, and the terraces have no paths of their own. As the precursor lands, a ligand already lets go of much of its hold on the metal, so its binding includes that, and its first barriers aren't those of the whole molecule. Whether a search finds such a form is partly chance, and can make similar precursors' binding differ by over 2 eV. The precursor's carbon has no sink in the model's main runs, so any that stays shuts the face, and limits the growth by assumption. A lack of deposition by the precursor alone, or a window's upper end, is therefore no sign that it's stable. In the other limit, if its carbon can also become graphite with no barrier, which may be too easy, the precursor alone first goes on depositing at 350 °C in rev-vdW-DF2.", "rev-vdW-DF2": 323.0, "r²SCAN+rVV10": 323.0, "optB88-vdW": 323.0, "RPBE": 373.0}, {"member": "[RhCl(CO)2]2", "note": "None up to 923 K in rev-vdW-DF2, r²SCAN+rVV10, optB88-vdW and RPBE. In the model all sites are alike, and each fragment and top has the best place that was found, so on this face every site can act as the step's edge, and the terraces have no paths of their own. The precursor's carbon has no sink in the model's main runs, so any that stays shuts the face, and limits the growth by assumption. A lack of deposition by the precursor alone, or a window's upper end, is therefore no sign that it's stable. In the other limit, if its carbon can also become graphite with no barrier, which may be too easy, the precursor alone first goes on depositing at 175 °C in rev-vdW-DF2. RhCl3 (which is assumed to be as volatile as RhI3) leaves as fast as its vapour pressure in the model allows at 475 to 575 °C in rev-vdW-DF2; 550 to 650 °C in r²SCAN+rVV10; 525 to 650 °C in optB88-vdW. That rate is an upper bound, and the pressure can be several powers of ten off, so any etching, onset or end of growth there is unsure."}], "agreement": {"margin": 25.0, "all methods but RPBE": {"on_each_member's_sign": {"agree": 14, "disagree": 0}, "on_each_pair's_order": {"agree": 0, "disagree": 0, "too_close_to_tell": 91}}, "all methods": {"on_each_member's_sign": {"agree": 14, "disagree": 0}, "on_each_pair's_order": {"agree": 0, "disagree": 0, "too_close_to_tell": 91}}, "r²SCAN+rVV10 against rev-vdW-DF2": {"on_each_member's_sign": {"agree": 14, "disagree": 0}, "on_each_pair's_order": {"agree": 0, "disagree": 0, "too_close_to_tell": 91}, "mean_difference": 0.0, "mean_absolute_difference_as_percent_of_the_mean_size": 0.0, "mean_absolute_difference_in_changes_between_members_as_percent_of_their_mean_size": null}, "optB88-vdW against rev-vdW-DF2": {"on_each_member's_sign": {"agree": 14, "disagree": 0}, "on_each_pair's_order": {"agree": 0, "disagree": 0, "too_close_to_tell": 91}, "mean_difference": 0.0, "mean_absolute_difference_as_percent_of_the_mean_size": 0.0, "mean_absolute_difference_in_changes_between_members_as_percent_of_their_mean_size": null}, "RPBE against rev-vdW-DF2": {"on_each_member's_sign": {"agree": 10, "disagree": 0}, "on_each_pair's_order": {"agree": 0, "disagree": 0, "too_close_to_tell": 45}, "mean_difference": 7.5, "mean_absolute_difference_as_percent_of_the_mean_size": 2.3, "mean_absolute_difference_in_changes_between_members_as_percent_of_their_mean_size": null}}}, {"quantity": "the lowest temperature at which the precursor by itself goes on depositing if its carbon can also become graphite with no barrier, in K", "methods_and_checks": ["Our own mean-field simulations of thermal ALD on one face of the film, every 25 °C from 50 to 650 °C, with rate constants from plane-wave DFT: rev-vdW-DF2's structures and vibrations, and each functional's single points. The model has only the film's own surface and buries free carbon only where a quantity says so, so it can miss the decomposition that ends a real window. It assumes that by-products never return, so that an uphill cycle can run, that a dose of Si or B limits itself, and that just one layer of a compound film can react in a cycle, and mixes freely. It also assumes that H and a co-reactant's own species don't crowd the precursor's, though in DFT's layers they do. Many windows rest on that, so a note gives rev-vdW-DF2's value with shared crowding where it differs. Each cycle has its own list of steps, whose choice can change a carbon-bearing precursor's growth hundreds of times, and decide whether there is any. A full layer can jam, since a step's products need their whole size in it, which can give a false lack of growth. Growth can be very sensitive to those sizes: making one residue 7% smaller cut one cycle's a hundredfold, and giving fragments that differ only in H their own sizes, in place of one, moved some onsets by over 200 K, in several functionals alike. Growth counts as the film's where it's near its composition, the precursor doesn't go on depositing with its residues, and no one foreign solid stays favoured, with over one atom a nm² of its foreign elements on the face, through all the doses (in unlimited growth, the precursor's) of the last cycle, or of most of the last ones where they swing. One usually is after some dose, so a real film may be impure. Growth doesn't count as self-limited where a longer dose of the precursor, or of a co-reactant with Al or Zn, was found to raise the deposit steeply, to several layers. All four functionals put every checked deposition from a halide, a carbonyl or RuO4 too far uphill, by about half of its enthalpy's mean size, so a lack of growth, or etching, may be false even where they agree. This model missed our pass mark against published processes (70% of each outcome right, and temperatures within 50 K, better than guessing their median and 75% in order). So did an earlier version, whose cases guided its changes. It ran at its own doses, on flat faces, and is fitted to no case, but wasn't built blind to any. Growth counted, self-limited or not, at any temperature that the paper tried, unless one foreign solid stayed favoured. The figures are rev-vdW-DF2's. Its new cases are too few for a pass. Of 6 processes that grew the metal, it grew it in 3, but all of those are just old cases with one more dose. In 6 that grew an oxide or a nitride, it grew no metal, but nothing else either. For 7 precursors, its temperatures of decomposition were a mean 219 K from the published ones (42% of the absolute temperature; +162 K with its sign), or 120 K (23%; +40 K) if their carbon can become graphite, against 85 K for guessing their median. Many of the published ones are only upper bounds, and one is disputed. On the old cases, which are no test of the changes, it grew the metal in 19 of the 24 that did (RPBE in 4, and rev-vdW-DF2 in 2 if every adsorbate crowds every other), and wrongly in 3 of the 11 that didn't. It was off by 78 K (16%; +58 K) in 18 lowest reported temperatures of growth, against 47 K for guessing, and by 267 K (50%; +255 K) in 8 of decomposition, or 126 K (24%; +37 K) with graphite, against 86 K. Temperatures outside 50 to 650 °C count as those ends, and without graphite 9 of the 15 precursors didn't decompose below 650 °C. Most of the processes that grew the metal burn the ligands of Ru, Rh or Ir, and none confirms the model's growth from a chloride, or of a silicide or an aluminide. The model also missed our pass mark on published processes for Co, Cu, Ni, Pt, W and four nitrides, with no silicide or aluminide among them. They were listed beforehand, but the model was then changed after runs on closely related cycles, and a few weren't calculated. In rev-vdW-DF2 it grew the metal in 13 of 15 that did (7 if every adsorbate crowds every other, and 4 in RPBE), though two of those were only a Cu precursor's own decomposition. The count stayed at 13 until more of nitrogen's steps were added, which made it 14, but that came after these results had been seen, so the gain is no test. It grew the metal in just 2 of 12 more that had been set aside as poorer tests. It grew a conducting nitride in 2 of 10 that did, and only from 450 °C. Of 28 that gave an oxide, another nitride or nothing, it wrongly grew the conductor in 11 (4 with that crowding), and nothing in 14. With O₂ or O₃ as the only co-reactant, all 12 processes of Co, Cu, Ni and W really gave oxides, but it gave the metal in 7. It was off by a mean 122 K (23% of the absolute temperature; +89 K with its sign) in 11 lowest reported temperatures of growth, most of all on the nitrides, against 79 K for guessing their median. In 11 temperatures of decomposition, many only bounds and none on Cu or Ni, it was off by 264 K (51%; +264 K), or 135 K (26%; +84 K) with graphite, against 66 K. Those figures count as 650 °C the 2 that didn't grow below that, and the 7 that didn't decompose (1 with graphite)."], "members": [{"member": "Rh(C2H4)2(acac)", "note": "No temperature can be given in RPBE. In the model all sites are alike, and each fragment and top has the best place that was found, so on this face every site can act as the step's edge, and the terraces have no paths of their own. The precursor's carbon has no sink in the model's main runs, so any that stays shuts the face, and limits the growth by assumption. A lack of deposition by the precursor alone, or a window's upper end, is therefore no sign that it's stable. In the other limit, if its carbon can also become graphite with no barrier, which may be too easy, the precursor alone first goes on depositing at 150 °C in rev-vdW-DF2. Near or below the simulated amounts of C*, DFT's layers rebuild the face or react, so their saturation is unsure, and a real face may go on reacting.", "rev-vdW-DF2": 423.0, "r²SCAN+rVV10": 448.0, "optB88-vdW": 423.0}, {"member": "Rh(C2H4)2Cp", "note": "With shared crowding, 473 K. In the model all sites are alike, and each fragment and top has the best place that was found, so on this face every site can act as the step's edge, and the terraces have no paths of their own. As the precursor lands, a ligand already lets go of much of its hold on the metal, so its binding includes that, and its first barriers aren't those of the whole molecule. Whether a search finds such a form is partly chance, and can make similar precursors' binding differ by over 2 eV. The precursor's carbon has no sink in the model's main runs, so any that stays shuts the face, and limits the growth by assumption. A lack of deposition by the precursor alone, or a window's upper end, is therefore no sign that it's stable. In the other limit, if its carbon can also become graphite with no barrier, which may be too easy, the precursor alone first goes on depositing at 325 °C in rev-vdW-DF2.", "rev-vdW-DF2": 598.0, "r²SCAN+rVV10": 648.0, "optB88-vdW": 623.0, "RPBE": 448.0}, {"member": "Rh(CH2CHCH2)(CO)2", "note": "In the model all sites are alike, and each fragment and top has the best place that was found, so on this face every site can act as the step's edge, and the terraces have no paths of their own. As the precursor lands, a ligand already lets go of much of its hold on the metal, so its binding includes that, and its first barriers aren't those of the whole molecule. Whether a search finds such a form is partly chance, and can make similar precursors' binding differ by over 2 eV. The precursor's carbon has no sink in the model's main runs, so any that stays shuts the face, and limits the growth by assumption. A lack of deposition by the precursor alone, or a window's upper end, is therefore no sign that it's stable. In the other limit, if its carbon can also become graphite with no barrier, which may be too easy, the precursor alone first goes on depositing at 200 °C in rev-vdW-DF2.", "rev-vdW-DF2": 473.0, "r²SCAN+rVV10": 473.0, "optB88-vdW": 498.0, "RPBE": 448.0}, {"member": "Rh(CH2CHCH2)3", "note": "In the model all sites are alike, and each fragment and top has the best place that was found, so on this face every site can act as the step's edge, and the terraces have no paths of their own. As the precursor lands, a ligand already lets go of much of its hold on the metal, so its binding includes that, and its first barriers aren't those of the whole molecule. Whether a search finds such a form is partly chance, and can make similar precursors' binding differ by over 2 eV. The precursor's carbon has no sink in the model's main runs, so any that stays shuts the face, and limits the growth by assumption. A lack of deposition by the precursor alone, or a window's upper end, is therefore no sign that it's stable. In the other limit, if its carbon can also become graphite with no barrier, which may be too easy, the precursor alone first goes on depositing at 225 °C in rev-vdW-DF2.", "rev-vdW-DF2": 498.0, "r²SCAN+rVV10": 498.0, "optB88-vdW": 523.0, "RPBE": 473.0}, {"member": "Rh(CH2CHCHCH2)Cp", "note": "With shared crowding, 473 K. In the model all sites are alike, and each fragment and top has the best place that was found, so on this face every site can act as the step's edge, and the terraces have no paths of their own. As the precursor lands, a ligand already lets go of much of its hold on the metal, so its binding includes that, and its first barriers aren't those of the whole molecule. Whether a search finds such a form is partly chance, and can make similar precursors' binding differ by over 2 eV. The precursor's carbon has no sink in the model's main runs, so any that stays shuts the face, and limits the growth by assumption. A lack of deposition by the precursor alone, or a window's upper end, is therefore no sign that it's stable. In the other limit, if its carbon can also become graphite with no barrier, which may be too easy, the precursor alone first goes on depositing at 325 °C in rev-vdW-DF2.", "rev-vdW-DF2": 598.0, "r²SCAN+rVV10": 648.0, "optB88-vdW": 623.0, "RPBE": 523.0}, {"member": "Rh(EtCp)(chd)", "note": "Perhaps lower in RPBE. At 175 and 450 to 650 °C in RPBE the deposit rises in step with the precursor's dose, though the precursor alone deposits almost nothing. That run has only the shared steps, and may crowd the precursor's own O, N or Si differently, so either result may be false. In the model all sites are alike, and each fragment and top has the best place that was found, so on this face every site can act as the step's edge, and the terraces have no paths of their own. As the precursor lands, a ligand already lets go of much of its hold on the metal, so its binding includes that, and its first barriers aren't those of the whole molecule. Whether a search finds such a form is partly chance, and can make similar precursors' binding differ by over 2 eV. The precursor's carbon has no sink in the model's main runs, so any that stays shuts the face, and limits the growth by assumption. A lack of deposition by the precursor alone, or a window's upper end, is therefore no sign that it's stable. In the other limit, if its carbon can also become graphite with no barrier, which may be too easy, the precursor alone first goes on depositing at 275 °C in rev-vdW-DF2.", "rev-vdW-DF2": 548.0, "r²SCAN+rVV10": 573.0, "optB88-vdW": 548.0, "RPBE": 323.0}, {"member": "Rh(EtCp)(cod)", "note": "No temperature can be given in RPBE. In the model all sites are alike, and each fragment and top has the best place that was found, so on this face every site can act as the step's edge, and the terraces have no paths of their own. As the precursor lands, a ligand already lets go of much of its hold on the metal, so its binding includes that, and its first barriers aren't those of the whole molecule. Whether a search finds such a form is partly chance, and can make similar precursors' binding differ by over 2 eV. The precursor's carbon has no sink in the model's main runs, so any that stays shuts the face, and limits the growth by assumption. A lack of deposition by the precursor alone, or a window's upper end, is therefore no sign that it's stable. In the other limit, if its carbon can also become graphite with no barrier, which may be too easy, the precursor alone first goes on depositing at 275 °C in rev-vdW-DF2.", "rev-vdW-DF2": 548.0, "r²SCAN+rVV10": 573.0, "optB88-vdW": 548.0}, {"member": "Rh(MeCp)(chd)", "note": "No temperature can be given in RPBE. Perhaps lower in optB88-vdW. With shared crowding, 323 K. In the model all sites are alike, and each fragment and top has the best place that was found, so on this face every site can act as the step's edge, and the terraces have no paths of their own. As the precursor lands, a ligand already lets go of much of its hold on the metal, so its binding includes that, and its first barriers aren't those of the whole molecule. Whether a search finds such a form is partly chance, and can make similar precursors' binding differ by over 2 eV. The precursor's carbon has no sink in the model's main runs, so any that stays shuts the face, and limits the growth by assumption. A lack of deposition by the precursor alone, or a window's upper end, is therefore no sign that it's stable.", "rev-vdW-DF2": 373.0, "r²SCAN+rVV10": 548.0, "optB88-vdW": 323.0}, {"member": "Rh(acac)(CO)2", "note": "In the model all sites are alike, and each fragment and top has the best place that was found, so on this face every site can act as the step's edge, and the terraces have no paths of their own. As the precursor lands, a ligand already lets go of much of its hold on the metal, so its binding includes that, and its first barriers aren't those of the whole molecule. Whether a search finds such a form is partly chance, and can make similar precursors' binding differ by over 2 eV. The precursor's carbon has no sink in the model's main runs, so any that stays shuts the face, and limits the growth by assumption. A lack of deposition by the precursor alone, or a window's upper end, is therefore no sign that it's stable. Near or below the simulated amounts of C*, DFT's layers rebuild the face or react, so their saturation is unsure, and a real face may go on reacting.", "rev-vdW-DF2": 398.0, "r²SCAN+rVV10": 423.0, "optB88-vdW": 423.0, "RPBE": 398.0}, {"member": "Rh(acac)(cod)", "note": "No temperature can be given in RPBE. In the model all sites are alike, and each fragment and top has the best place that was found, so on this face every site can act as the step's edge, and the terraces have no paths of their own. As the precursor lands, a ligand already lets go of much of its hold on the metal, so its binding includes that, and its first barriers aren't those of the whole molecule. Whether a search finds such a form is partly chance, and can make similar precursors' binding differ by over 2 eV. The precursor's carbon has no sink in the model's main runs, so any that stays shuts the face, and limits the growth by assumption. A lack of deposition by the precursor alone, or a window's upper end, is therefore no sign that it's stable. In the other limit, if its carbon can also become graphite with no barrier, which may be too easy, the precursor alone first goes on depositing at 275 °C in rev-vdW-DF2.", "rev-vdW-DF2": 548.0, "r²SCAN+rVV10": 623.0, "optB88-vdW": 523.0}, {"member": "Rh(acac)3", "note": "No temperature can be given in RPBE. In the model all sites are alike, and each fragment and top has the best place that was found, so on this face every site can act as the step's edge, and the terraces have no paths of their own. The precursor's carbon has no sink in the model's main runs, so any that stays shuts the face, and limits the growth by assumption. A lack of deposition by the precursor alone, or a window's upper end, is therefore no sign that it's stable. In the other limit, if its carbon can also become graphite with no barrier, which may be too easy, the precursor alone first goes on depositing at 200 °C in rev-vdW-DF2. Near or below the simulated amounts of C*, DFT's layers rebuild the face or react, so their saturation is unsure, and a real face may go on reacting.", "rev-vdW-DF2": 473.0, "r²SCAN+rVV10": 523.0, "optB88-vdW": 473.0}, {"member": "Rh(cod)Cp", "note": "No temperature can be given in RPBE. With shared crowding, 598 K. In the model all sites are alike, and each fragment and top has the best place that was found, so on this face every site can act as the step's edge, and the terraces have no paths of their own. As the precursor lands, a ligand already lets go of much of its hold on the metal, so its binding includes that, and its first barriers aren't those of the whole molecule. Whether a search finds such a form is partly chance, and can make similar precursors' binding differ by over 2 eV. The precursor's carbon has no sink in the model's main runs, so any that stays shuts the face, and limits the growth by assumption. A lack of deposition by the precursor alone, or a window's upper end, is therefore no sign that it's stable. In the other limit, if its carbon can also become graphite with no barrier, which may be too easy, the precursor alone first goes on depositing at 300 °C in rev-vdW-DF2.", "rev-vdW-DF2": 573.0, "r²SCAN+rVV10": 623.0, "optB88-vdW": 598.0}, {"member": "Rh(hfac)(CO)2", "note": "No temperature can be given in rev-vdW-DF2, optB88-vdW and RPBE. In the model all sites are alike, and each fragment and top has the best place that was found, so on this face every site can act as the step's edge, and the terraces have no paths of their own. As the precursor lands, a ligand already lets go of much of its hold on the metal, so its binding includes that, and its first barriers aren't those of the whole molecule. Whether a search finds such a form is partly chance, and can make similar precursors' binding differ by over 2 eV. The precursor's carbon has no sink in the model's main runs, so any that stays shuts the face, and limits the growth by assumption. A lack of deposition by the precursor alone, or a window's upper end, is therefore no sign that it's stable. In the other limit, if its carbon can also become graphite with no barrier, which may be too easy, the precursor alone still stops up to 650 °C in rev-vdW-DF2. Other residues, or fragments that don't reach bare C, can still shut the face, so that is no sign of stability either.", "r²SCAN+rVV10": 923.0}, {"member": "RhCp(CO)2", "note": "With shared crowding, 498 K. In the model all sites are alike, and each fragment and top has the best place that was found, so on this face every site can act as the step's edge, and the terraces have no paths of their own. As the precursor lands, a ligand already lets go of much of its hold on the metal, so its binding includes that, and its first barriers aren't those of the whole molecule. Whether a search finds such a form is partly chance, and can make similar precursors' binding differ by over 2 eV. The precursor's carbon has no sink in the model's main runs, so any that stays shuts the face, and limits the growth by assumption. A lack of deposition by the precursor alone, or a window's upper end, is therefore no sign that it's stable. In the other limit, if its carbon can also become graphite with no barrier, which may be too easy, the precursor alone first goes on depositing at 350 °C in rev-vdW-DF2.", "rev-vdW-DF2": 623.0, "r²SCAN+rVV10": 673.0, "optB88-vdW": 623.0, "RPBE": 573.0}, {"member": "[RhCl(CO)2]2", "note": "In the model all sites are alike, and each fragment and top has the best place that was found, so on this face every site can act as the step's edge, and the terraces have no paths of their own. The precursor's carbon has no sink in the model's main runs, so any that stays shuts the face, and limits the growth by assumption. A lack of deposition by the precursor alone, or a window's upper end, is therefore no sign that it's stable. In the other limit, if its carbon can also become graphite with no barrier, which may be too easy, the precursor alone first goes on depositing at 175 °C in rev-vdW-DF2. RhCl3 (which is assumed to be as volatile as RhI3) leaves as fast as its vapour pressure in the model allows at 475 to 575 °C in rev-vdW-DF2; 550 to 650 °C in r²SCAN+rVV10; 525 to 650 °C in optB88-vdW. That rate is an upper bound, and the pressure can be several powers of ten off, so any etching, onset or end of growth there is unsure.", "rev-vdW-DF2": 448.0, "r²SCAN+rVV10": 498.0, "optB88-vdW": 473.0, "RPBE": 423.0}], "agreement": {"margin": 25.0, "all methods but RPBE": {"on_each_member's_sign": {"agree": 14, "disagree": 0}, "on_each_pair's_order": {"agree": 56, "disagree": 5, "too_close_to_tell": 30}}, "all methods": {"on_each_member's_sign": {"agree": 14, "disagree": 0}, "on_each_pair's_order": {"agree": 49, "disagree": 9, "too_close_to_tell": 33}}, "rev-vdW-DF2 against r²SCAN+rVV10": {"on_each_member's_sign": {"agree": 14, "disagree": 0}, "on_each_pair's_order": {"agree": 61, "disagree": 4, "too_close_to_tell": 26}, "mean_difference": -46.4, "mean_absolute_difference_as_percent_of_the_mean_size": 8.4, "mean_absolute_difference_in_changes_between_members_as_percent_of_their_mean_size": 42.5}, "optB88-vdW against r²SCAN+rVV10": {"on_each_member's_sign": {"agree": 14, "disagree": 0}, "on_each_pair's_order": {"agree": 59, "disagree": 5, "too_close_to_tell": 27}, "mean_difference": -39.3, "mean_absolute_difference_as_percent_of_the_mean_size": 8.4, "mean_absolute_difference_in_changes_between_members_as_percent_of_their_mean_size": 60.3}, "RPBE against r²SCAN+rVV10": {"on_each_member's_sign": {"agree": 8, "disagree": 0}, "on_each_pair's_order": {"agree": 14, "disagree": 4, "too_close_to_tell": 10}, "mean_difference": -103.0, "mean_absolute_difference_as_percent_of_the_mean_size": 18.6, "mean_absolute_difference_in_changes_between_members_as_percent_of_their_mean_size": 88.1}}}, {"quantity": "the width of the film's window of self-limited growth up to 400 °C, in K (25 for each temperature in it)", "methods_and_checks": ["Our own mean-field simulations of thermal ALD on one face of the film, every 25 °C from 50 to 650 °C, with rate constants from plane-wave DFT: rev-vdW-DF2's structures and vibrations, and each functional's single points. The model has only the film's own surface and buries free carbon only where a quantity says so, so it can miss the decomposition that ends a real window. It assumes that by-products never return, so that an uphill cycle can run, that a dose of Si or B limits itself, and that just one layer of a compound film can react in a cycle, and mixes freely. It also assumes that H and a co-reactant's own species don't crowd the precursor's, though in DFT's layers they do. Many windows rest on that, so a note gives rev-vdW-DF2's value with shared crowding where it differs. Each cycle has its own list of steps, whose choice can change a carbon-bearing precursor's growth hundreds of times, and decide whether there is any. A full layer can jam, since a step's products need their whole size in it, which can give a false lack of growth. Growth can be very sensitive to those sizes: making one residue 7% smaller cut one cycle's a hundredfold, and giving fragments that differ only in H their own sizes, in place of one, moved some onsets by over 200 K, in several functionals alike. Growth counts as the film's where it's near its composition, the precursor doesn't go on depositing with its residues, and no one foreign solid stays favoured, with over one atom a nm² of its foreign elements on the face, through all the doses (in unlimited growth, the precursor's) of the last cycle, or of most of the last ones where they swing. One usually is after some dose, so a real film may be impure. Growth doesn't count as self-limited where a longer dose of the precursor, or of a co-reactant with Al or Zn, was found to raise the deposit steeply, to several layers. All four functionals put every checked deposition from a halide, a carbonyl or RuO4 too far uphill, by about half of its enthalpy's mean size, so a lack of growth, or etching, may be false even where they agree. This model missed our pass mark against published processes (70% of each outcome right, and temperatures within 50 K, better than guessing their median and 75% in order). So did an earlier version, whose cases guided its changes. It ran at its own doses, on flat faces, and is fitted to no case, but wasn't built blind to any. Growth counted, self-limited or not, at any temperature that the paper tried, unless one foreign solid stayed favoured. The figures are rev-vdW-DF2's. Its new cases are too few for a pass. Of 6 processes that grew the metal, it grew it in 3, but all of those are just old cases with one more dose. In 6 that grew an oxide or a nitride, it grew no metal, but nothing else either. For 7 precursors, its temperatures of decomposition were a mean 219 K from the published ones (42% of the absolute temperature; +162 K with its sign), or 120 K (23%; +40 K) if their carbon can become graphite, against 85 K for guessing their median. Many of the published ones are only upper bounds, and one is disputed. On the old cases, which are no test of the changes, it grew the metal in 19 of the 24 that did (RPBE in 4, and rev-vdW-DF2 in 2 if every adsorbate crowds every other), and wrongly in 3 of the 11 that didn't. It was off by 78 K (16%; +58 K) in 18 lowest reported temperatures of growth, against 47 K for guessing, and by 267 K (50%; +255 K) in 8 of decomposition, or 126 K (24%; +37 K) with graphite, against 86 K. Temperatures outside 50 to 650 °C count as those ends, and without graphite 9 of the 15 precursors didn't decompose below 650 °C. Most of the processes that grew the metal burn the ligands of Ru, Rh or Ir, and none confirms the model's growth from a chloride, or of a silicide or an aluminide. The model also missed our pass mark on published processes for Co, Cu, Ni, Pt, W and four nitrides, with no silicide or aluminide among them. They were listed beforehand, but the model was then changed after runs on closely related cycles, and a few weren't calculated. In rev-vdW-DF2 it grew the metal in 13 of 15 that did (7 if every adsorbate crowds every other, and 4 in RPBE), though two of those were only a Cu precursor's own decomposition. The count stayed at 13 until more of nitrogen's steps were added, which made it 14, but that came after these results had been seen, so the gain is no test. It grew the metal in just 2 of 12 more that had been set aside as poorer tests. It grew a conducting nitride in 2 of 10 that did, and only from 450 °C. Of 28 that gave an oxide, another nitride or nothing, it wrongly grew the conductor in 11 (4 with that crowding), and nothing in 14. With O₂ or O₃ as the only co-reactant, all 12 processes of Co, Cu, Ni and W really gave oxides, but it gave the metal in 7. It was off by a mean 122 K (23% of the absolute temperature; +89 K with its sign) in 11 lowest reported temperatures of growth, most of all on the nitrides, against 79 K for guessing their median. In 11 temperatures of decomposition, many only bounds and none on Cu or Ni, it was off by 264 K (51%; +264 K), or 135 K (26%; +84 K) with graphite, against 66 K. Those figures count as 650 °C the 2 that didn't grow below that, and the 7 that didn't decompose (1 with graphite)."], "members": [{"member": "Rh(C2H4)2(acac)", "note": "With shared crowding, 0 K. The precursor's own deposition leaves 0 K of rev-vdW-DF2's window if its carbon can also become graphite with no barrier. At 300 °C rev-vdW-DF2 favours solid C after Rh(C2H4)2(acac), by 0.88 eV an atom. The model keeps such atoms on top, for another dose to remove, so a real film may be less pure, or that solid. In the model all sites are alike, and each fragment and top has the best place that was found, so on this face every site can act as the step's edge, and the terraces have no paths of their own. The precursor's carbon has no sink in the model's main runs, so any that stays shuts the face, and limits the growth by assumption. A lack of deposition by the precursor alone, or a window's upper end, is therefore no sign that it's stable. In the other limit, if its carbon can also become graphite with no barrier, which may be too easy, the precursor alone first goes on depositing at 150 °C in rev-vdW-DF2. Near or below the simulated amounts of C*, DFT's layers rebuild the face or react, so their saturation is unsure, and a real face may go on reacting.", "rev-vdW-DF2": 225.0, "r²SCAN+rVV10": 225.0, "optB88-vdW": 250.0, "RPBE": 0.0}, {"member": "Rh(C2H4)2Cp", "note": "With shared crowding, 0 K. At 325 °C rev-vdW-DF2 favours solid C after Rh(C2H4)2Cp, by 0.85 eV an atom. The model keeps such atoms on top, for another dose to remove, so a real film may be less pure, or that solid. In the model all sites are alike, and each fragment and top has the best place that was found, so on this face every site can act as the step's edge, and the terraces have no paths of their own. As the precursor lands, a ligand already lets go of much of its hold on the metal, so its binding includes that, and its first barriers aren't those of the whole molecule. Whether a search finds such a form is partly chance, and can make similar precursors' binding differ by over 2 eV. The precursor's carbon has no sink in the model's main runs, so any that stays shuts the face, and limits the growth by assumption. A lack of deposition by the precursor alone, or a window's upper end, is therefore no sign that it's stable. In the other limit, if its carbon can also become graphite with no barrier, which may be too easy, the precursor alone first goes on depositing at 325 °C in rev-vdW-DF2.", "rev-vdW-DF2": 200.0, "r²SCAN+rVV10": 175.0, "optB88-vdW": 200.0, "RPBE": 175.0}, {"member": "Rh(CH2CHCH2)(CO)2", "note": "With shared crowding, 0 K. The precursor's own deposition leaves 0 K of rev-vdW-DF2's window if its carbon can also become graphite with no barrier. At 300 °C rev-vdW-DF2 favours solid C after Rh(CH2CHCH2)(CO)2, by 1.20 eV an atom. The model keeps such atoms on top, for another dose to remove, so a real film may be less pure, or that solid. In the model all sites are alike, and each fragment and top has the best place that was found, so on this face every site can act as the step's edge, and the terraces have no paths of their own. As the precursor lands, a ligand already lets go of much of its hold on the metal, so its binding includes that, and its first barriers aren't those of the whole molecule. Whether a search finds such a form is partly chance, and can make similar precursors' binding differ by over 2 eV. The precursor's carbon has no sink in the model's main runs, so any that stays shuts the face, and limits the growth by assumption. A lack of deposition by the precursor alone, or a window's upper end, is therefore no sign that it's stable. In the other limit, if its carbon can also become graphite with no barrier, which may be too easy, the precursor alone first goes on depositing at 200 °C in rev-vdW-DF2.", "rev-vdW-DF2": 225.0, "r²SCAN+rVV10": 200.0, "RPBE": 150.0}, {"member": "Rh(CH2CHCH2)3", "note": "With shared crowding, 0 K. The precursor's own deposition leaves 25 K of rev-vdW-DF2's window if its carbon can also become graphite with no barrier. At 325 °C rev-vdW-DF2 favours solid C after Rh(CH2CHCH2)3, by 1.10 eV an atom. The model keeps such atoms on top, for another dose to remove, so a real film may be less pure, or that solid. In the model all sites are alike, and each fragment and top has the best place that was found, so on this face every site can act as the step's edge, and the terraces have no paths of their own. As the precursor lands, a ligand already lets go of much of its hold on the metal, so its binding includes that, and its first barriers aren't those of the whole molecule. Whether a search finds such a form is partly chance, and can make similar precursors' binding differ by over 2 eV. The precursor's carbon has no sink in the model's main runs, so any that stays shuts the face, and limits the growth by assumption. A lack of deposition by the precursor alone, or a window's upper end, is therefore no sign that it's stable. In the other limit, if its carbon can also become graphite with no barrier, which may be too easy, the precursor alone first goes on depositing at 225 °C in rev-vdW-DF2. At 250 °C in RPBE the cycles don't settle, but swing, and their mean is given. Such swings need the model's uniform layer, and may not be real.", "rev-vdW-DF2": 200.0, "r²SCAN+rVV10": 200.0, "optB88-vdW": 175.0, "RPBE": 175.0}, {"member": "Rh(CH2CHCHCH2)Cp", "note": "With shared crowding, 0 K. At 325 °C rev-vdW-DF2 favours solid C after Rh(CH2CHCHCH2)Cp, by 0.83 eV an atom. The model keeps such atoms on top, for another dose to remove, so a real film may be less pure, or that solid. In the model all sites are alike, and each fragment and top has the best place that was found, so on this face every site can act as the step's edge, and the terraces have no paths of their own. As the precursor lands, a ligand already lets go of much of its hold on the metal, so its binding includes that, and its first barriers aren't those of the whole molecule. Whether a search finds such a form is partly chance, and can make similar precursors' binding differ by over 2 eV. The precursor's carbon has no sink in the model's main runs, so any that stays shuts the face, and limits the growth by assumption. A lack of deposition by the precursor alone, or a window's upper end, is therefore no sign that it's stable. In the other limit, if its carbon can also become graphite with no barrier, which may be too easy, the precursor alone first goes on depositing at 325 °C in rev-vdW-DF2. At 275 °C in RPBE the cycles don't settle, but swing, and their mean is given. Such swings need the model's uniform layer, and may not be real.", "rev-vdW-DF2": 200.0, "r²SCAN+rVV10": 175.0, "optB88-vdW": 200.0, "RPBE": 150.0}, {"member": "Rh(EtCp)(chd)", "note": "With shared crowding, 0 K. The precursor's own deposition leaves 50 K of rev-vdW-DF2's window if its carbon can also become graphite with no barrier. At 325 °C rev-vdW-DF2 favours solid C after Rh(EtCp)(chd), by 0.74 eV an atom. The model keeps such atoms on top, for another dose to remove, so a real film may be less pure, or that solid. At 175 and 450 to 650 °C in RPBE the deposit rises in step with the precursor's dose, though the precursor alone deposits almost nothing. That run has only the shared steps, and may crowd the precursor's own O, N or Si differently, so either result may be false. In the model all sites are alike, and each fragment and top has the best place that was found, so on this face every site can act as the step's edge, and the terraces have no paths of their own. As the precursor lands, a ligand already lets go of much of its hold on the metal, so its binding includes that, and its first barriers aren't those of the whole molecule. Whether a search finds such a form is partly chance, and can make similar precursors' binding differ by over 2 eV. The precursor's carbon has no sink in the model's main runs, so any that stays shuts the face, and limits the growth by assumption. A lack of deposition by the precursor alone, or a window's upper end, is therefore no sign that it's stable. In the other limit, if its carbon can also become graphite with no barrier, which may be too easy, the precursor alone first goes on depositing at 275 °C in rev-vdW-DF2. Growth counts as self-limited at 150 °C in RPBE, though it's unlimited at a lower temperature. Only thresholds tell the two apart, so it may still rise in step with the dose. ", "rev-vdW-DF2": 200.0, "r²SCAN+rVV10": 175.0, "optB88-vdW": 175.0, "RPBE": 0.0}, {"member": "Rh(EtCp)(cod)", "note": "With shared crowding, 0 K. The precursor's own deposition leaves 50 K of rev-vdW-DF2's window if its carbon can also become graphite with no barrier. At 325 °C rev-vdW-DF2 favours solid C after Rh(EtCp)(cod), by 0.68 eV an atom. The model keeps such atoms on top, for another dose to remove, so a real film may be less pure, or that solid. In the model all sites are alike, and each fragment and top has the best place that was found, so on this face every site can act as the step's edge, and the terraces have no paths of their own. As the precursor lands, a ligand already lets go of much of its hold on the metal, so its binding includes that, and its first barriers aren't those of the whole molecule. Whether a search finds such a form is partly chance, and can make similar precursors' binding differ by over 2 eV. The precursor's carbon has no sink in the model's main runs, so any that stays shuts the face, and limits the growth by assumption. A lack of deposition by the precursor alone, or a window's upper end, is therefore no sign that it's stable. In the other limit, if its carbon can also become graphite with no barrier, which may be too easy, the precursor alone first goes on depositing at 275 °C in rev-vdW-DF2.", "rev-vdW-DF2": 200.0, "r²SCAN+rVV10": 175.0, "optB88-vdW": 200.0, "RPBE": 0.0}, {"member": "Rh(MeCp)(chd)", "note": "With shared crowding, 0 K. The precursor's own deposition leaves 0 K of rev-vdW-DF2's window if its carbon can also become graphite with no barrier. At 325 °C rev-vdW-DF2 favours solid C after Rh(MeCp)(chd), by 0.87 eV an atom. The model keeps such atoms on top, for another dose to remove, so a real film may be less pure, or that solid. In the model all sites are alike, and each fragment and top has the best place that was found, so on this face every site can act as the step's edge, and the terraces have no paths of their own. As the precursor lands, a ligand already lets go of much of its hold on the metal, so its binding includes that, and its first barriers aren't those of the whole molecule. Whether a search finds such a form is partly chance, and can make similar precursors' binding differ by over 2 eV. The precursor's carbon has no sink in the model's main runs, so any that stays shuts the face, and limits the growth by assumption. A lack of deposition by the precursor alone, or a window's upper end, is therefore no sign that it's stable. Only thresholds tell the two apart, so it may still rise in step with the dose.", "r²SCAN+rVV10": 150.0, "optB88-vdW": 25.0, "RPBE": 0.0}, {"member": "Rh(acac)(CO)2", "note": "With shared crowding, 0 K. The precursor's own deposition leaves 0 K of rev-vdW-DF2's window if its carbon can also become graphite with no barrier. At 275 °C rev-vdW-DF2 favours solid C after Rh(acac)(CO)2, by 1.05 eV an atom. The model keeps such atoms on top, for another dose to remove, so a real film may be less pure, or that solid. In the model all sites are alike, and each fragment and top has the best place that was found, so on this face every site can act as the step's edge, and the terraces have no paths of their own. As the precursor lands, a ligand already lets go of much of its hold on the metal, so its binding includes that, and its first barriers aren't those of the whole molecule. Whether a search finds such a form is partly chance, and can make similar precursors' binding differ by over 2 eV. The precursor's carbon has no sink in the model's main runs, so any that stays shuts the face, and limits the growth by assumption. A lack of deposition by the precursor alone, or a window's upper end, is therefore no sign that it's stable. Such swings need the model's uniform layer, and may not be real. Near or below the simulated amounts of C*, DFT's layers rebuild the face or react, so their saturation is unsure, and a real face may go on reacting.", "rev-vdW-DF2": 300.0, "r²SCAN+rVV10": 275.0, "optB88-vdW": 300.0, "RPBE": 250.0}, {"member": "Rh(acac)(cod)", "note": "With shared crowding, 0 K. The precursor's own deposition leaves 50 K of rev-vdW-DF2's window if its carbon can also become graphite with no barrier. At 325 °C rev-vdW-DF2 favours solid C after Rh(acac)(cod), by 0.91 eV an atom. The model keeps such atoms on top, for another dose to remove, so a real film may be less pure, or that solid. In the model all sites are alike, and each fragment and top has the best place that was found, so on this face every site can act as the step's edge, and the terraces have no paths of their own. As the precursor lands, a ligand already lets go of much of its hold on the metal, so its binding includes that, and its first barriers aren't those of the whole molecule. Whether a search finds such a form is partly chance, and can make similar precursors' binding differ by over 2 eV. The precursor's carbon has no sink in the model's main runs, so any that stays shuts the face, and limits the growth by assumption. A lack of deposition by the precursor alone, or a window's upper end, is therefore no sign that it's stable. In the other limit, if its carbon can also become graphite with no barrier, which may be too easy, the precursor alone first goes on depositing at 275 °C in rev-vdW-DF2. At 275 °C in r²SCAN+rVV10 the cycles don't settle, but swing, and their mean is given. Such swings need the model's uniform layer, and may not be real.", "rev-vdW-DF2": 200.0, "r²SCAN+rVV10": 175.0, "optB88-vdW": 200.0, "RPBE": 150.0}, {"member": "Rh(acac)3", "note": "With shared crowding, 50 K. The precursor's own deposition leaves 75 K of rev-vdW-DF2's window if its carbon can also become graphite with no barrier. At 275 °C rev-vdW-DF2 favours solid C after Rh(acac)3, by 0.69 eV an atom. The model keeps such atoms on top, for another dose to remove, so a real film may be less pure, or that solid. In the model all sites are alike, and each fragment and top has the best place that was found, so on this face every site can act as the step's edge, and the terraces have no paths of their own. The precursor's carbon has no sink in the model's main runs, so any that stays shuts the face, and limits the growth by assumption. A lack of deposition by the precursor alone, or a window's upper end, is therefore no sign that it's stable. In the other limit, if its carbon can also become graphite with no barrier, which may be too easy, the precursor alone first goes on depositing at 200 °C in rev-vdW-DF2. Near or below the simulated amounts of C*, DFT's layers rebuild the face or react, so their saturation is unsure, and a real face may go on reacting.", "rev-vdW-DF2": 300.0, "r²SCAN+rVV10": 275.0, "optB88-vdW": 300.0, "RPBE": 0.0}, {"member": "Rh(cod)Cp", "note": "With shared crowding, 0 K. The precursor's own deposition leaves 75 K of rev-vdW-DF2's window if its carbon can also become graphite with no barrier. At 325 °C rev-vdW-DF2 favours solid C after Rh(cod)Cp, by 0.77 eV an atom. The model keeps such atoms on top, for another dose to remove, so a real film may be less pure, or that solid. In the model all sites are alike, and each fragment and top has the best place that was found, so on this face every site can act as the step's edge, and the terraces have no paths of their own. As the precursor lands, a ligand already lets go of much of its hold on the metal, so its binding includes that, and its first barriers aren't those of the whole molecule. Whether a search finds such a form is partly chance, and can make similar precursors' binding differ by over 2 eV. The precursor's carbon has no sink in the model's main runs, so any that stays shuts the face, and limits the growth by assumption. A lack of deposition by the precursor alone, or a window's upper end, is therefore no sign that it's stable. In the other limit, if its carbon can also become graphite with no barrier, which may be too easy, the precursor alone first goes on depositing at 300 °C in rev-vdW-DF2.", "rev-vdW-DF2": 200.0, "r²SCAN+rVV10": 175.0, "optB88-vdW": 200.0, "RPBE": 0.0}, {"member": "Rh(hfac)(CO)2", "note": "With shared crowding, 200 K. At 275 °C rev-vdW-DF2 favours solid RhF3 after Rh(hfac)(CO)2, by 0.10 eV an atom. The model keeps such atoms on top, for another dose to remove, so a real film may be less pure, or that solid. In the model all sites are alike, and each fragment and top has the best place that was found, so on this face every site can act as the step's edge, and the terraces have no paths of their own. As the precursor lands, a ligand already lets go of much of its hold on the metal, so its binding includes that, and its first barriers aren't those of the whole molecule. Whether a search finds such a form is partly chance, and can make similar precursors' binding differ by over 2 eV. The precursor's carbon has no sink in the model's main runs, so any that stays shuts the face, and limits the growth by assumption. A lack of deposition by the precursor alone, or a window's upper end, is therefore no sign that it's stable. In the other limit, if its carbon can also become graphite with no barrier, which may be too easy, the precursor alone still stops up to 650 °C in rev-vdW-DF2. Other residues, or fragments that don't reach bare C, can still shut the face, so that is no sign of stability either.", "rev-vdW-DF2": 300.0, "r²SCAN+rVV10": 325.0, "optB88-vdW": 300.0, "RPBE": 250.0}, {"member": "RhCp(CO)2", "note": "With shared crowding, 0 K. At 325 °C rev-vdW-DF2 favours solid C after RhCp(CO)2, by 0.86 eV an atom. The model keeps such atoms on top, for another dose to remove, so a real film may be less pure, or that solid. In the model all sites are alike, and each fragment and top has the best place that was found, so on this face every site can act as the step's edge, and the terraces have no paths of their own. As the precursor lands, a ligand already lets go of much of its hold on the metal, so its binding includes that, and its first barriers aren't those of the whole molecule. Whether a search finds such a form is partly chance, and can make similar precursors' binding differ by over 2 eV. The precursor's carbon has no sink in the model's main runs, so any that stays shuts the face, and limits the growth by assumption. A lack of deposition by the precursor alone, or a window's upper end, is therefore no sign that it's stable. In the other limit, if its carbon can also become graphite with no barrier, which may be too easy, the precursor alone first goes on depositing at 350 °C in rev-vdW-DF2.", "rev-vdW-DF2": 200.0, "r²SCAN+rVV10": 175.0, "optB88-vdW": 200.0}, {"member": "[RhCl(CO)2]2", "note": "With shared crowding, 0 K. In the model all sites are alike, and each fragment and top has the best place that was found, so on this face every site can act as the step's edge, and the terraces have no paths of their own. The precursor's carbon has no sink in the model's main runs, so any that stays shuts the face, and limits the growth by assumption. A lack of deposition by the precursor alone, or a window's upper end, is therefore no sign that it's stable. In the other limit, if its carbon can also become graphite with no barrier, which may be too easy, the precursor alone first goes on depositing at 175 °C in rev-vdW-DF2. RhCl3 (which is assumed to be as volatile as RhI3) leaves as fast as its vapour pressure in the model allows at 475 to 575 °C in rev-vdW-DF2; 550 to 650 °C in r²SCAN+rVV10; 525 to 650 °C in optB88-vdW. That rate is an upper bound, and the pressure can be several powers of ten off, so any etching, onset or end of growth there is unsure. At 150 to 175 °C in rev-vdW-DF2; 175 to 225 °C in r²SCAN+rVV10; 175 to 200 °C in optB88-vdW; 150 to 350 °C in RPBE the face grows under a layer of RhCl3*, whose volatility is assumed and whose size is rough, so that growth may be false.", "RPBE": 0.0}, {"member": "[RhCl(PF3)2]2", "note": "In the model all sites are alike, and each fragment and top has the best place that was found, so on this face every site can act as the step's edge, and the terraces have no paths of their own. RhCl3 (which is assumed to be as volatile as RhI3) leaves as fast as its vapour pressure in the model allows at 550 to 625 °C in r²SCAN+rVV10; 525 to 550 °C in optB88-vdW. That rate is an upper bound, and the pressure can be several powers of ten off, so any etching, onset or end of growth there is unsure. At 250 to 325 °C in RPBE the face grows under a layer of RhCl3*, whose volatility is assumed and whose size is rough, so that growth may be false. Near or below the simulated amounts of O*, DFT's layers rebuild the face or react, so their saturation is unsure, and a real face may go on reacting.", "rev-vdW-DF2": 0.0, "r²SCAN+rVV10": 0.0, "optB88-vdW": 0.0, "RPBE": 0.0}]}]}